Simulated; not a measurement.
{"series": "Thermal ALD on Mo(110) with H2O2", "what_changes": "the metal's precursor", "about": "These values are gathered from the members' own records, and the series may have further members that aren't given here. A pair of members is compared in the methods that have both. The methods disagree on it if two put it in opposite orders, each by more than any stated margin, and it's otherwise too close to tell if one is within that margin. Signs are counted likewise. A percentage is null where the mean size is within the margin. Agreement between methods doesn't show that they're right.", "quantities": [{"quantity": "the lowest temperature at which the film grows, limited or not, in K", "methods_and_checks": ["Our own mean-field simulations of thermal ALD on one face of the film, every 25 °C from 50 to 650 °C, with rate constants from plane-wave DFT: rev-vdW-DF2's structures and vibrations, and each functional's single points. Doses are 10 Pa of the precursor for 2 s and 100 Pa of each co-reactant for 10 s. optB88-vdW is close kin to rev-vdW-DF2, and RPBE has no dispersion, which can give a molecule a false barrier to landing. The model has only the film's own surface and buries free carbon only where a quantity says so, so it can miss the decomposition that ends a real window. It assumes that by-products never return, so that an uphill cycle can run, that a dose of Si or B limits itself, and that just one layer of a compound film can react in a cycle, and mixes freely. It also assumes that H and a co-reactant's own species don't crowd the precursor's, though in DFT's layers they do. Many windows rest on that, so a note gives rev-vdW-DF2's value with shared crowding where it differs. Each cycle has its own list of steps, whose choice can change a carbon-bearing precursor's growth hundreds of times, and decide whether there is any. A full layer can jam, since a step's products need their whole size in it, which can give a false lack of growth. Growth can be very sensitive to those sizes: making one residue 7% smaller cut one cycle's a hundredfold, and giving fragments that differ only in H their own sizes, in place of one, moved some onsets by over 200 K, in several functionals alike. Growth counts as the film's where it's near its composition, the precursor doesn't go on depositing with its residues, and no one foreign solid stays favoured, with over one atom a nm² of its foreign elements on the face, through all the doses (in unlimited growth, the precursor's) of the last cycle, or of most of the last ones where they swing. One usually is after some dose, so a real film may be impure. Growth doesn't count as self-limited where a longer dose of the precursor, or of a co-reactant with Al or Zn, was found to raise the deposit steeply, to several layers. All four functionals put every checked deposition from a halide, a carbonyl or RuO4 too far uphill, by about half of its enthalpy's mean size, so a lack of growth, or etching, may be false even where they agree. This model missed our pass mark against published processes (70% of each outcome right, and temperatures within 50 K, better than guessing their median and 75% in order). So did an earlier version, whose cases guided its changes. It ran at its own doses, on flat faces, and is fitted to no case, but wasn't built blind to any. Growth counted, self-limited or not, at any temperature that the paper tried, unless one foreign solid stayed favoured. The figures are rev-vdW-DF2's. Its new cases are too few for a pass. Of 6 processes that grew the metal, it grew it in 3, but all of those are just old cases with one more dose. In 6 that grew an oxide or a nitride, it grew no metal, but nothing else either. For 7 precursors, its temperatures of decomposition were a mean 219 K from the published ones (42% of the absolute temperature; +162 K with its sign), or 120 K (23%; +40 K) if their carbon can become graphite, against 85 K for guessing their median. Many of the published ones are only upper bounds, and one is disputed. On the old cases, which are no test of the changes, it grew the metal in 19 of the 24 that did (RPBE in 4, and rev-vdW-DF2 in 2 if every adsorbate crowds every other), and wrongly in 3 of the 11 that didn't. It was off by 78 K (16%; +58 K) in 18 lowest reported temperatures of growth, against 47 K for guessing, and by 267 K (50%; +255 K) in 8 of decomposition, or 126 K (24%; +37 K) with graphite, against 86 K. Temperatures outside 50 to 650 °C count as those ends, and without graphite 9 of the 15 precursors didn't decompose below 650 °C. Most of the processes that grew the metal burn the ligands of Ru, Rh or Ir, and none confirms the model's growth from a chloride, or of a silicide or an aluminide. The model also missed our pass mark on published processes for Co, Cu, Ni, Pt, W and four nitrides, with no silicide or aluminide among them. They were listed beforehand, but the model was then changed after runs on closely related cycles, and a few weren't calculated. In rev-vdW-DF2 it grew the metal in 13 of 15 that did (7 if every adsorbate crowds every other, and 4 in RPBE), though two of those were only a Cu precursor's own decomposition. The count stayed at 13 until more of nitrogen's steps were added, which made it 14, but that came after these results had been seen, so the gain is no test. It grew the metal in just 2 of 12 more that had been set aside as poorer tests. It grew a conducting nitride in 2 of 10 that did, and only from 450 °C. Of 28 that gave an oxide, another nitride or nothing, it wrongly grew the conductor in 11 (4 with that crowding), and nothing in 14. With O₂ or O₃ as the only co-reactant, all 12 processes of Co, Cu, Ni and W really gave oxides, but it gave the metal in 7. It was off by a mean 122 K (23% of the absolute temperature; +89 K with its sign) in 11 lowest reported temperatures of growth, most of all on the nitrides, against 79 K for guessing their median. In 11 temperatures of decomposition, many only bounds and none on Cu or Ni, it was off by 264 K (51%; +264 K), or 135 K (26%; +84 K) with graphite, against 66 K. Those figures count as 650 °C the 2 that didn't grow below that, and the 7 that didn't decompose (1 with graphite)."], "members": [{"member": "Mo((CH3)3CN)2(N(CH3)2)2", "note": "None up to 923 K in RPBE. With shared crowding, none. At 550 °C rev-vdW-DF2 favours solid MoO2 after H2O2, by 1.36 eV an atom. The model keeps such atoms on top, for another dose to remove, so a real film may be less pure, or that solid. The precursor's carbon has no sink in the model's main runs, so any that stays shuts the face, and limits the growth by assumption. A lack of deposition by the precursor alone, or a window's upper end, is therefore no sign that it's stable. In the other limit, if its carbon can also become graphite with no barrier, which may be too easy, the precursor alone first goes on depositing at 550 °C in rev-vdW-DF2. Only bare C atoms and chains become graphite, so any other fragments can jam the face, and delay that by over 100 K. Near or below the simulated amounts of O*, DFT's layers rebuild the face or react, so their saturation is unsure, and a real face may go on reacting.", "r²SCAN+rVV10": 898.0, "optB88-vdW": 823.0}, {"member": "Mo((CH3)3CN)2Cl2", "note": "None up to 923 K in rev-vdW-DF2, r²SCAN+rVV10, optB88-vdW and RPBE. The precursor's carbon has no sink in the model's main runs, so any that stays shuts the face, and limits the growth by assumption. A lack of deposition by the precursor alone, or a window's upper end, is therefore no sign that it's stable. In the other limit, if its carbon can also become graphite with no barrier, which may be too easy, the precursor alone first goes on depositing at 625 °C in rev-vdW-DF2. Only bare C atoms and chains become graphite, so any other fragments can jam the face, and delay that by over 100 K. Near or below the simulated amounts of O*, DFT's layers rebuild the face or react, so their saturation is unsure, and a real face may go on reacting."}, {"member": "Mo(C6H6)(CO)3", "note": "None up to 923 K in rev-vdW-DF2, r²SCAN+rVV10 and optB88-vdW. How much of it would form wasn't calculated. At 350 °C in rev-vdW-DF2 the deposit rises in step with the precursor's dose, though the precursor alone deposits almost nothing. That run has only the shared steps, and may crowd the precursor's own O, N or Si differently, so either result may be false. The precursor's carbon has no sink in the model's main runs, so any that stays shuts the face, and limits the growth by assumption. A lack of deposition by the precursor alone, or a window's upper end, is therefore no sign that it's stable. In the other limit, if its carbon can also become graphite with no barrier, which may be too easy, the precursor alone first goes on depositing at 225 °C in rev-vdW-DF2. Only bare C atoms and chains become graphite, so any other fragments can jam the face, and delay that by over 100 K. Growth counts as self-limited at 650 °C in RPBE, though it's unlimited at a lower temperature. Only thresholds tell the two apart, so it may still rise in step with the dose. Near or below the simulated amounts of O*, DFT's layers rebuild the face or react, so their saturation is unsure, and a real face may go on reacting.", "RPBE": 423.0}, {"member": "Mo(C6H6)2", "note": "None up to 923 K in rev-vdW-DF2, r²SCAN+rVV10, optB88-vdW and RPBE. How much of it would form wasn't calculated. The precursor's carbon has no sink in the model's main runs, so any that stays shuts the face, and limits the growth by assumption. A lack of deposition by the precursor alone, or a window's upper end, is therefore no sign that it's stable. In the other limit, if its carbon can also become graphite with no barrier, which may be too easy, the precursor alone first goes on depositing at 150 °C in rev-vdW-DF2. Only bare C atoms and chains become graphite, so any other fragments can jam the face, and delay that by over 100 K. Growth counts as self-limited at 525 to 650 °C in rev-vdW-DF2; 575 to 650 °C in r²SCAN+rVV10, though it's unlimited at a lower temperature. Only thresholds tell the two apart, so it may still rise in step with the dose. Growth counts as self-limited at 325 to 400 °C in RPBE, but may not be saturated, since at up to 100 K less the deposit rises steeply with a longer dose. Near or below the simulated amounts of O*, DFT's layers rebuild the face or react, so their saturation is unsure, and a real face may go on reacting."}, {"member": "Mo(CH2CHCH2)4", "note": "With shared crowding, none. At 400 °C rev-vdW-DF2 favours solid C after Mo(CH2CHCH2)4, by 0.46 eV an atom; and MoO2 after H2O2, by 1.44 eV an atom. The model keeps such atoms on top, for another dose to remove, so a real film may be less pure, or that solid. As the precursor lands, a ligand already lets go of much of its hold on the metal, so its binding includes that, and its first barriers aren't those of the whole molecule. Whether a search finds such a form is partly chance, and can make similar precursors' binding differ by over 2 eV. The precursor's carbon has no sink in the model's main runs, so any that stays shuts the face, and limits the growth by assumption. A lack of deposition by the precursor alone, or a window's upper end, is therefore no sign that it's stable. In the other limit, if its carbon can also become graphite with no barrier, which may be too easy, the precursor alone first goes on depositing at 225 °C in rev-vdW-DF2. Only bare C atoms and chains become graphite, so any other fragments can jam the face, and delay that by over 100 K. Near or below the simulated amounts of O*, DFT's layers rebuild the face or react, so their saturation is unsure, and a real face may go on reacting.", "r²SCAN+rVV10": 723.0, "optB88-vdW": 673.0}, {"member": "Mo(CH2CHCH2)Cp(CO)2", "note": "With shared crowding, none. The cycles already deposit from 473 K in rev-vdW-DF2 (solid MoO2), 473 K in r²SCAN+rVV10 (solid MoO2), 498 K in optB88-vdW (solid MoO2) and 523 K in RPBE (solid Mo4O11), and only the favouring of that solid keeps this from counting. How much of it would form wasn't calculated. At 400 °C rev-vdW-DF2 favours solid C after Mo(CH2CHCH2)Cp(CO)2, by 0.78 eV an atom; and MoO2 after H2O2, by 1.44 eV an atom. The model keeps such atoms on top, for another dose to remove, so a real film may be less pure, or that solid. As the precursor lands, a ligand already lets go of much of its hold on the metal, so its binding includes that, and its first barriers aren't those of the whole molecule. Whether a search finds such a form is partly chance, and can make similar precursors' binding differ by over 2 eV. The precursor's carbon has no sink in the model's main runs, so any that stays shuts the face, and limits the growth by assumption. A lack of deposition by the precursor alone, or a window's upper end, is therefore no sign that it's stable. In the other limit, if its carbon can also become graphite with no barrier, which may be too easy, the precursor alone first goes on depositing at 525 °C in rev-vdW-DF2. Only bare C atoms and chains become graphite, so any other fragments can jam the face, and delay that by over 100 K. Near or below the simulated amounts of O*, DFT's layers rebuild the face or react, so their saturation is unsure, and a real face may go on reacting.", "r²SCAN+rVV10": 698.0, "optB88-vdW": 673.0}, {"member": "Mo(CH2CHCHCH2)3", "note": "With shared crowding, none. How much of it would form wasn't calculated. As the precursor lands, a ligand already lets go of much of its hold on the metal, so its binding includes that, and its first barriers aren't those of the whole molecule. Whether a search finds such a form is partly chance, and can make similar precursors' binding differ by over 2 eV. The precursor's carbon has no sink in the model's main runs, so any that stays shuts the face, and limits the growth by assumption. A lack of deposition by the precursor alone, or a window's upper end, is therefore no sign that it's stable. In the other limit, if its carbon can also become graphite with no barrier, which may be too easy, the precursor alone first goes on depositing at 125 °C in rev-vdW-DF2. Only bare C atoms and chains become graphite, so any other fragments can jam the face, and delay that by over 100 K. Near or below the simulated amounts of O*, DFT's layers rebuild the face or react, so their saturation is unsure, and a real face may go on reacting.", "r²SCAN+rVV10": 748.0, "optB88-vdW": 698.0}, {"member": "Mo(CO)6", "note": "None up to 923 K in rev-vdW-DF2, r²SCAN+rVV10, optB88-vdW and RPBE. How much of it would form wasn't calculated. The precursor's carbon has no sink in the model's main runs, so any that stays shuts the face, and limits the growth by assumption. A lack of deposition by the precursor alone, or a window's upper end, is therefore no sign that it's stable. In the other limit, if its carbon can also become graphite with no barrier, which may be too easy, the precursor alone first goes on depositing at 125 °C in rev-vdW-DF2. Only bare C atoms and chains become graphite, so any other fragments can jam the face, and delay that by over 100 K. Near or below the simulated amounts of O*, DFT's layers rebuild the face or react, so their saturation is unsure, and a real face may go on reacting."}, {"member": "Mo(N(CH3)2)4", "note": "None up to 923 K in RPBE. With shared crowding, none. At 525 °C rev-vdW-DF2 favours solid MoO2 after H2O2, by 1.38 eV an atom. The model keeps such atoms on top, for another dose to remove, so a real film may be less pure, or that solid. The precursor's carbon has no sink in the model's main runs, so any that stays shuts the face, and limits the growth by assumption. A lack of deposition by the precursor alone, or a window's upper end, is therefore no sign that it's stable. In the other limit, if its carbon can also become graphite with no barrier, which may be too easy, the precursor alone first goes on depositing at 525 °C in rev-vdW-DF2. Only bare C atoms and chains become graphite, so any other fragments can jam the face, and delay that by over 100 K. Near or below the simulated amounts of O*, DFT's layers rebuild the face or react, so their saturation is unsure, and a real face may go on reacting.", "r²SCAN+rVV10": 848.0, "optB88-vdW": 773.0}, {"member": "Mo(PF3)6", "note": "None up to 923 K in rev-vdW-DF2, r²SCAN+rVV10, optB88-vdW and RPBE. Near or below the simulated amounts of O*, DFT's layers rebuild the face or react, so their saturation is unsure, and a real face may go on reacting."}, {"member": "Mo(PhEt)2", "note": "None up to 923 K in RPBE. With shared crowding, none. How much of it would form wasn't calculated. At 400 °C rev-vdW-DF2 favours solid MoC after Mo(PhEt)2, by 0.37 eV an atom; and MoO2 after H2O2, by 1.44 eV an atom. The model keeps such atoms on top, for another dose to remove, so a real film may be less pure, or that solid. The precursor's carbon has no sink in the model's main runs, so any that stays shuts the face, and limits the growth by assumption. A lack of deposition by the precursor alone, or a window's upper end, is therefore no sign that it's stable. In the other limit, if its carbon can also become graphite with no barrier, which may be too easy, the precursor alone first goes on depositing at 200 °C in rev-vdW-DF2. Only bare C atoms and chains become graphite, so any other fragments can jam the face, and delay that by over 100 K. Near or below the simulated amounts of O*, DFT's layers rebuild the face or react, so their saturation is unsure, and a real face may go on reacting.", "r²SCAN+rVV10": 698.0, "optB88-vdW": 673.0}, {"member": "Mo(PhMe)2", "note": "None up to 923 K in RPBE. With shared crowding, none. How much of it would form wasn't calculated. At 400 °C rev-vdW-DF2 favours solid C after Mo(PhMe)2, by 0.43 eV an atom; and MoO2 after H2O2, by 1.44 eV an atom. The model keeps such atoms on top, for another dose to remove, so a real film may be less pure, or that solid. Its outcome depends on steps whose tops weren't found. The precursor's carbon has no sink in the model's main runs, so any that stays shuts the face, and limits the growth by assumption. A lack of deposition by the precursor alone, or a window's upper end, is therefore no sign that it's stable. In the other limit, if its carbon can also become graphite with no barrier, which may be too easy, the precursor alone first goes on depositing at 100 °C in rev-vdW-DF2. Only bare C atoms and chains become graphite, so any other fragments can jam the face, and delay that by over 100 K. Near or below the simulated amounts of O*, DFT's layers rebuild the face or react, so their saturation is unsure, and a real face may go on reacting.", "r²SCAN+rVV10": 698.0, "optB88-vdW": 648.0}, {"member": "Mo(acac)3", "note": "With shared crowding, none. How much of it would form wasn't calculated. As the precursor lands, a ligand already lets go of much of its hold on the metal, so its binding includes that, and its first barriers aren't those of the whole molecule. Whether a search finds such a form is partly chance, and can make similar precursors' binding differ by over 2 eV. The precursor's carbon has no sink in the model's main runs, so any that stays shuts the face, and limits the growth by assumption. A lack of deposition by the precursor alone, or a window's upper end, is therefore no sign that it's stable. In the other limit, if its carbon can also become graphite with no barrier, which may be too easy, the precursor alone first goes on depositing at 625 °C in rev-vdW-DF2. Only bare C atoms and chains become graphite, so any other fragments can jam the face, and delay that by over 100 K. Near or below the simulated amounts of O*, DFT's layers rebuild the face or react, so their saturation is unsure, and a real face may go on reacting.", "r²SCAN+rVV10": 748.0, "optB88-vdW": 723.0, "RPBE": 648.0}, {"member": "MoCp(CO)2(NO)", "note": "With shared crowding, none. How much of it would form wasn't calculated. The precursor's carbon has no sink in the model's main runs, so any that stays shuts the face, and limits the growth by assumption. A lack of deposition by the precursor alone, or a window's upper end, is therefore no sign that it's stable. In the other limit, if its carbon can also become graphite with no barrier, which may be too easy, the precursor alone first goes on depositing at 575 °C in rev-vdW-DF2. Only bare C atoms and chains become graphite, so any other fragments can jam the face, and delay that by over 100 K. At 375 °C in rev-vdW-DF2; 375 to 400 °C in r²SCAN+rVV10; 350 to 375 °C in optB88-vdW; 325 to 375 °C in RPBE the cycles don't settle, but swing, and their mean is given. Such swings need the model's uniform layer, and may not be real. Near or below the simulated amounts of O*, DFT's layers rebuild the face or react, so their saturation is unsure, and a real face may go on reacting.", "r²SCAN+rVV10": 798.0, "optB88-vdW": 748.0, "RPBE": 748.0}, {"member": "MoCp2Cl2", "note": "None up to 923 K in rev-vdW-DF2, r²SCAN+rVV10, optB88-vdW and RPBE. As the precursor lands, a ligand already lets go of much of its hold on the metal, so its binding includes that, and its first barriers aren't those of the whole molecule. Whether a search finds such a form is partly chance, and can make similar precursors' binding differ by over 2 eV. The precursor's carbon has no sink in the model's main runs, so any that stays shuts the face, and limits the growth by assumption. A lack of deposition by the precursor alone, or a window's upper end, is therefore no sign that it's stable. In the other limit, if its carbon can also become graphite with no barrier, which may be too easy, the precursor alone first goes on depositing at 400 °C in rev-vdW-DF2. Only bare C atoms and chains become graphite, so any other fragments can jam the face, and delay that by over 100 K. Near or below the simulated amounts of O*, DFT's layers rebuild the face or react, so their saturation is unsure, and a real face may go on reacting."}, {"member": "MoH2(EtCp)2", "note": "None up to 923 K in RPBE. With shared crowding, none. How much of it would form wasn't calculated. As the precursor lands, a ligand already lets go of much of its hold on the metal, so its binding includes that, and its first barriers aren't those of the whole molecule. Whether a search finds such a form is partly chance, and can make similar precursors' binding differ by over 2 eV. The precursor's carbon has no sink in the model's main runs, so any that stays shuts the face, and limits the growth by assumption. A lack of deposition by the precursor alone, or a window's upper end, is therefore no sign that it's stable. In the other limit, if its carbon can also become graphite with no barrier, which may be too easy, the precursor alone first goes on depositing at 200 °C in rev-vdW-DF2. Only bare C atoms and chains become graphite, so any other fragments can jam the face, and delay that by over 100 K. Near or below the simulated amounts of O*, DFT's layers rebuild the face or react, so their saturation is unsure, and a real face may go on reacting.", "r²SCAN+rVV10": 748.0, "optB88-vdW": 723.0}, {"member": "MoH2Cp2", "note": "With shared crowding, none. The cycles already deposit from 473 K in rev-vdW-DF2 (solid MoO2), 498 K in r²SCAN+rVV10 (solid MoO2), 473 K in optB88-vdW (solid MoO2) and 448 K in RPBE (solid Mo4O11), and only the favouring of that solid keeps this from counting. How much of it would form wasn't calculated. At 400 °C rev-vdW-DF2 favours solid C after MoH2Cp2, by 1.32 eV an atom; and MoO2 after H2O2, by 1.44 eV an atom. The model keeps such atoms on top, for another dose to remove, so a real film may be less pure, or that solid. As the precursor lands, a ligand already lets go of much of its hold on the metal, so its binding includes that, and its first barriers aren't those of the whole molecule. Whether a search finds such a form is partly chance, and can make similar precursors' binding differ by over 2 eV. The precursor's carbon has no sink in the model's main runs, so any that stays shuts the face, and limits the growth by assumption. A lack of deposition by the precursor alone, or a window's upper end, is therefore no sign that it's stable. In the other limit, if its carbon can also become graphite with no barrier, which may be too easy, the precursor alone first goes on depositing at 75 °C in rev-vdW-DF2. Only bare C atoms and chains become graphite, so any other fragments can jam the face, and delay that by over 100 K. Near or below the simulated amounts of O*, DFT's layers rebuild the face or react, so their saturation is unsure, and a real face may go on reacting.", "r²SCAN+rVV10": 698.0, "optB88-vdW": 673.0}, {"member": "MoHCp(CO)3", "note": "With shared crowding, none. The cycles already deposit from 498 K in rev-vdW-DF2 (solid MoO2), 523 K in r²SCAN+rVV10 (solid MoO2), 498 K in optB88-vdW (solid MoO2) and 473 K in RPBE (solid Mo4O11), and only the favouring of that solid keeps this from counting. How much of it would form wasn't calculated. At 400 °C rev-vdW-DF2 favours solid C after MoHCp(CO)3, by 1.32 eV an atom; and MoO2 after H2O2, by 1.44 eV an atom. The model keeps such atoms on top, for another dose to remove, so a real film may be less pure, or that solid. The precursor's carbon has no sink in the model's main runs, so any that stays shuts the face, and limits the growth by assumption. A lack of deposition by the precursor alone, or a window's upper end, is therefore no sign that it's stable. In the other limit, if its carbon can also become graphite with no barrier, which may be too easy, the precursor alone first goes on depositing at 250 °C in rev-vdW-DF2. Only bare C atoms and chains become graphite, so any other fragments can jam the face, and delay that by over 100 K. Growth counts as self-limited at 250 to 650 °C in RPBE, though it's unlimited at a lower temperature. Only thresholds tell the two apart, so it may still rise in step with the dose. Near or below the simulated amounts of O*, DFT's layers rebuild the face or react, so their saturation is unsure, and a real face may go on reacting.", "r²SCAN+rVV10": 698.0, "optB88-vdW": 673.0}, {"member": "MoO2(acac)2", "note": "None up to 923 K in rev-vdW-DF2, r²SCAN+rVV10, optB88-vdW and RPBE. The precursor's carbon has no sink in the model's main runs, so any that stays shuts the face, and limits the growth by assumption. A lack of deposition by the precursor alone, or a window's upper end, is therefore no sign that it's stable. In the other limit, if its carbon can also become graphite with no barrier, which may be too easy, the precursor alone first goes on depositing at 625 °C in rev-vdW-DF2. Only bare C atoms and chains become graphite, so any other fragments can jam the face, and delay that by over 100 K. Near or below the simulated amounts of O*, DFT's layers rebuild the face or react, so their saturation is unsure, and a real face may go on reacting."}]}, {"quantity": "the lowest temperature at which the precursor by itself goes on depositing its metal, or a carbide, nitride, oxide or phosphide of it, in K", "methods_and_checks": ["Our own mean-field simulations of thermal ALD on one face of the film, every 25 °C from 50 to 650 °C, with rate constants from plane-wave DFT: rev-vdW-DF2's structures and vibrations, and each functional's single points. Doses are 10 Pa of the precursor for 2 s and 100 Pa of each co-reactant for 10 s. optB88-vdW is close kin to rev-vdW-DF2, and RPBE has no dispersion, which can give a molecule a false barrier to landing. The model has only the film's own surface and buries free carbon only where a quantity says so, so it can miss the decomposition that ends a real window. It assumes that by-products never return, so that an uphill cycle can run, that a dose of Si or B limits itself, and that just one layer of a compound film can react in a cycle, and mixes freely. It also assumes that H and a co-reactant's own species don't crowd the precursor's, though in DFT's layers they do. Many windows rest on that, so a note gives rev-vdW-DF2's value with shared crowding where it differs. Each cycle has its own list of steps, whose choice can change a carbon-bearing precursor's growth hundreds of times, and decide whether there is any. A full layer can jam, since a step's products need their whole size in it, which can give a false lack of growth. Growth can be very sensitive to those sizes: making one residue 7% smaller cut one cycle's a hundredfold, and giving fragments that differ only in H their own sizes, in place of one, moved some onsets by over 200 K, in several functionals alike. Growth counts as the film's where it's near its composition, the precursor doesn't go on depositing with its residues, and no one foreign solid stays favoured, with over one atom a nm² of its foreign elements on the face, through all the doses (in unlimited growth, the precursor's) of the last cycle, or of most of the last ones where they swing. One usually is after some dose, so a real film may be impure. Growth doesn't count as self-limited where a longer dose of the precursor, or of a co-reactant with Al or Zn, was found to raise the deposit steeply, to several layers. All four functionals put every checked deposition from a halide, a carbonyl or RuO4 too far uphill, by about half of its enthalpy's mean size, so a lack of growth, or etching, may be false even where they agree. This model missed our pass mark against published processes (70% of each outcome right, and temperatures within 50 K, better than guessing their median and 75% in order). So did an earlier version, whose cases guided its changes. It ran at its own doses, on flat faces, and is fitted to no case, but wasn't built blind to any. Growth counted, self-limited or not, at any temperature that the paper tried, unless one foreign solid stayed favoured. The figures are rev-vdW-DF2's. Its new cases are too few for a pass. Of 6 processes that grew the metal, it grew it in 3, but all of those are just old cases with one more dose. In 6 that grew an oxide or a nitride, it grew no metal, but nothing else either. For 7 precursors, its temperatures of decomposition were a mean 219 K from the published ones (42% of the absolute temperature; +162 K with its sign), or 120 K (23%; +40 K) if their carbon can become graphite, against 85 K for guessing their median. Many of the published ones are only upper bounds, and one is disputed. On the old cases, which are no test of the changes, it grew the metal in 19 of the 24 that did (RPBE in 4, and rev-vdW-DF2 in 2 if every adsorbate crowds every other), and wrongly in 3 of the 11 that didn't. It was off by 78 K (16%; +58 K) in 18 lowest reported temperatures of growth, against 47 K for guessing, and by 267 K (50%; +255 K) in 8 of decomposition, or 126 K (24%; +37 K) with graphite, against 86 K. Temperatures outside 50 to 650 °C count as those ends, and without graphite 9 of the 15 precursors didn't decompose below 650 °C. Most of the processes that grew the metal burn the ligands of Ru, Rh or Ir, and none confirms the model's growth from a chloride, or of a silicide or an aluminide. The model also missed our pass mark on published processes for Co, Cu, Ni, Pt, W and four nitrides, with no silicide or aluminide among them. They were listed beforehand, but the model was then changed after runs on closely related cycles, and a few weren't calculated. In rev-vdW-DF2 it grew the metal in 13 of 15 that did (7 if every adsorbate crowds every other, and 4 in RPBE), though two of those were only a Cu precursor's own decomposition. The count stayed at 13 until more of nitrogen's steps were added, which made it 14, but that came after these results had been seen, so the gain is no test. It grew the metal in just 2 of 12 more that had been set aside as poorer tests. It grew a conducting nitride in 2 of 10 that did, and only from 450 °C. Of 28 that gave an oxide, another nitride or nothing, it wrongly grew the conductor in 11 (4 with that crowding), and nothing in 14. With O₂ or O₃ as the only co-reactant, all 12 processes of Co, Cu, Ni and W really gave oxides, but it gave the metal in 7. It was off by a mean 122 K (23% of the absolute temperature; +89 K with its sign) in 11 lowest reported temperatures of growth, most of all on the nitrides, against 79 K for guessing their median. In 11 temperatures of decomposition, many only bounds and none on Cu or Ni, it was off by 264 K (51%; +264 K), or 135 K (26%; +84 K) with graphite, against 66 K. Those figures count as 650 °C the 2 that didn't grow below that, and the 7 that didn't decompose (1 with graphite)."], "members": [{"member": "Mo((CH3)3CN)2(N(CH3)2)2", "note": "No temperature can be given in rev-vdW-DF2, r²SCAN+rVV10, optB88-vdW and RPBE. The precursor's carbon has no sink in the model's main runs, so any that stays shuts the face, and limits the growth by assumption. A lack of deposition by the precursor alone, or a window's upper end, is therefore no sign that it's stable. In the other limit, if its carbon can also become graphite with no barrier, which may be too easy, the precursor alone first goes on depositing at 550 °C in rev-vdW-DF2. Only bare C atoms and chains become graphite, so any other fragments can jam the face, and delay that by over 100 K."}, {"member": "Mo((CH3)3CN)2Cl2", "note": "No temperature can be given in rev-vdW-DF2, r²SCAN+rVV10, optB88-vdW and RPBE. The precursor's carbon has no sink in the model's main runs, so any that stays shuts the face, and limits the growth by assumption. A lack of deposition by the precursor alone, or a window's upper end, is therefore no sign that it's stable. In the other limit, if its carbon can also become graphite with no barrier, which may be too easy, the precursor alone first goes on depositing at 625 °C in rev-vdW-DF2. Only bare C atoms and chains become graphite, so any other fragments can jam the face, and delay that by over 100 K."}, {"member": "Mo(C6H6)(CO)3", "note": "At 350 °C in rev-vdW-DF2 the deposit rises in step with the precursor's dose, though the precursor alone deposits almost nothing. That run has only the shared steps, and may crowd the precursor's own O, N or Si differently, so either result may be false. The precursor's carbon has no sink in the model's main runs, so any that stays shuts the face, and limits the growth by assumption. A lack of deposition by the precursor alone, or a window's upper end, is therefore no sign that it's stable. In the other limit, if its carbon can also become graphite with no barrier, which may be too easy, the precursor alone first goes on depositing at 225 °C in rev-vdW-DF2. Only bare C atoms and chains become graphite, so any other fragments can jam the face, and delay that by over 100 K. Near or below the simulated amounts of O*, DFT's layers rebuild the face or react, so their saturation is unsure, and a real face may go on reacting.", "rev-vdW-DF2": 648.0, "optB88-vdW": 523.0, "RPBE": 398.0}, {"member": "Mo(C6H6)2", "note": "Perhaps lower in RPBE. The precursor's carbon has no sink in the model's main runs, so any that stays shuts the face, and limits the growth by assumption. A lack of deposition by the precursor alone, or a window's upper end, is therefore no sign that it's stable. In the other limit, if its carbon can also become graphite with no barrier, which may be too easy, the precursor alone first goes on depositing at 150 °C in rev-vdW-DF2. Only bare C atoms and chains become graphite, so any other fragments can jam the face, and delay that by over 100 K."}, {"member": "Mo(CH2CHCH2)4", "note": "No temperature can be given in rev-vdW-DF2, r²SCAN+rVV10, optB88-vdW and RPBE. As the precursor lands, a ligand already lets go of much of its hold on the metal, so its binding includes that, and its first barriers aren't those of the whole molecule. Whether a search finds such a form is partly chance, and can make similar precursors' binding differ by over 2 eV. The precursor's carbon has no sink in the model's main runs, so any that stays shuts the face, and limits the growth by assumption. A lack of deposition by the precursor alone, or a window's upper end, is therefore no sign that it's stable. In the other limit, if its carbon can also become graphite with no barrier, which may be too easy, the precursor alone first goes on depositing at 225 °C in rev-vdW-DF2. Only bare C atoms and chains become graphite, so any other fragments can jam the face, and delay that by over 100 K."}, {"member": "Mo(CH2CHCH2)Cp(CO)2", "note": "No temperature can be given in rev-vdW-DF2, r²SCAN+rVV10, optB88-vdW and RPBE. As the precursor lands, a ligand already lets go of much of its hold on the metal, so its binding includes that, and its first barriers aren't those of the whole molecule. Whether a search finds such a form is partly chance, and can make similar precursors' binding differ by over 2 eV. The precursor's carbon has no sink in the model's main runs, so any that stays shuts the face, and limits the growth by assumption. A lack of deposition by the precursor alone, or a window's upper end, is therefore no sign that it's stable. In the other limit, if its carbon can also become graphite with no barrier, which may be too easy, the precursor alone first goes on depositing at 525 °C in rev-vdW-DF2. Only bare C atoms and chains become graphite, so any other fragments can jam the face, and delay that by over 100 K. Near or below the simulated amounts of O*, DFT's layers rebuild the face or react, so their saturation is unsure, and a real face may go on reacting."}, {"member": "Mo(CH2CHCHCH2)3", "note": "No temperature can be given in rev-vdW-DF2, r²SCAN+rVV10, optB88-vdW and RPBE. As the precursor lands, a ligand already lets go of much of its hold on the metal, so its binding includes that, and its first barriers aren't those of the whole molecule. Whether a search finds such a form is partly chance, and can make similar precursors' binding differ by over 2 eV. The precursor's carbon has no sink in the model's main runs, so any that stays shuts the face, and limits the growth by assumption. A lack of deposition by the precursor alone, or a window's upper end, is therefore no sign that it's stable. In the other limit, if its carbon can also become graphite with no barrier, which may be too easy, the precursor alone first goes on depositing at 125 °C in rev-vdW-DF2. Only bare C atoms and chains become graphite, so any other fragments can jam the face, and delay that by over 100 K."}, {"member": "Mo(CO)6", "note": "Perhaps lower in RPBE. The precursor's carbon has no sink in the model's main runs, so any that stays shuts the face, and limits the growth by assumption. A lack of deposition by the precursor alone, or a window's upper end, is therefore no sign that it's stable. In the other limit, if its carbon can also become graphite with no barrier, which may be too easy, the precursor alone first goes on depositing at 125 °C in rev-vdW-DF2. Only bare C atoms and chains become graphite, so any other fragments can jam the face, and delay that by over 100 K. Near or below the simulated amounts of O*, DFT's layers rebuild the face or react, so their saturation is unsure, and a real face may go on reacting.", "rev-vdW-DF2": 398.0, "r²SCAN+rVV10": 423.0, "optB88-vdW": 398.0}, {"member": "Mo(N(CH3)2)4", "note": "No temperature can be given in rev-vdW-DF2, r²SCAN+rVV10, optB88-vdW and RPBE. The precursor's carbon has no sink in the model's main runs, so any that stays shuts the face, and limits the growth by assumption. A lack of deposition by the precursor alone, or a window's upper end, is therefore no sign that it's stable. In the other limit, if its carbon can also become graphite with no barrier, which may be too easy, the precursor alone first goes on depositing at 525 °C in rev-vdW-DF2. Only bare C atoms and chains become graphite, so any other fragments can jam the face, and delay that by over 100 K."}, {"member": "Mo(PF3)6", "note": "None up to 923 K in rev-vdW-DF2, r²SCAN+rVV10, optB88-vdW and RPBE."}, {"member": "Mo(PhEt)2", "note": "No temperature can be given in r²SCAN+rVV10 and RPBE. With shared crowding, 873 K. The precursor's carbon has no sink in the model's main runs, so any that stays shuts the face, and limits the growth by assumption. A lack of deposition by the precursor alone, or a window's upper end, is therefore no sign that it's stable. In the other limit, if its carbon can also become graphite with no barrier, which may be too easy, the precursor alone first goes on depositing at 200 °C in rev-vdW-DF2. Only bare C atoms and chains become graphite, so any other fragments can jam the face, and delay that by over 100 K.", "rev-vdW-DF2": 923.0, "optB88-vdW": 898.0}, {"member": "Mo(PhMe)2", "note": "No temperature can be given in rev-vdW-DF2, r²SCAN+rVV10, optB88-vdW and RPBE. Its outcome depends on steps whose tops weren't found. The precursor's carbon has no sink in the model's main runs, so any that stays shuts the face, and limits the growth by assumption. A lack of deposition by the precursor alone, or a window's upper end, is therefore no sign that it's stable. In the other limit, if its carbon can also become graphite with no barrier, which may be too easy, the precursor alone first goes on depositing at 100 °C in rev-vdW-DF2. Only bare C atoms and chains become graphite, so any other fragments can jam the face, and delay that by over 100 K."}, {"member": "Mo(acac)3", "note": "No temperature can be given in rev-vdW-DF2, r²SCAN+rVV10, optB88-vdW and RPBE. As the precursor lands, a ligand already lets go of much of its hold on the metal, so its binding includes that, and its first barriers aren't those of the whole molecule. Whether a search finds such a form is partly chance, and can make similar precursors' binding differ by over 2 eV. The precursor's carbon has no sink in the model's main runs, so any that stays shuts the face, and limits the growth by assumption. A lack of deposition by the precursor alone, or a window's upper end, is therefore no sign that it's stable. In the other limit, if its carbon can also become graphite with no barrier, which may be too easy, the precursor alone first goes on depositing at 625 °C in rev-vdW-DF2. Only bare C atoms and chains become graphite, so any other fragments can jam the face, and delay that by over 100 K. Near or below the simulated amounts of O*, DFT's layers rebuild the face or react, so their saturation is unsure, and a real face may go on reacting."}, {"member": "MoCp(CO)2(NO)", "note": "No temperature can be given in rev-vdW-DF2, r²SCAN+rVV10, optB88-vdW and RPBE. The precursor's carbon has no sink in the model's main runs, so any that stays shuts the face, and limits the growth by assumption. A lack of deposition by the precursor alone, or a window's upper end, is therefore no sign that it's stable. In the other limit, if its carbon can also become graphite with no barrier, which may be too easy, the precursor alone first goes on depositing at 575 °C in rev-vdW-DF2. Only bare C atoms and chains become graphite, so any other fragments can jam the face, and delay that by over 100 K. Near or below the simulated amounts of O*, DFT's layers rebuild the face or react, so their saturation is unsure, and a real face may go on reacting."}, {"member": "MoCp2Cl2", "note": "No temperature can be given in rev-vdW-DF2, r²SCAN+rVV10, optB88-vdW and RPBE. As the precursor lands, a ligand already lets go of much of its hold on the metal, so its binding includes that, and its first barriers aren't those of the whole molecule. Whether a search finds such a form is partly chance, and can make similar precursors' binding differ by over 2 eV. The precursor's carbon has no sink in the model's main runs, so any that stays shuts the face, and limits the growth by assumption. A lack of deposition by the precursor alone, or a window's upper end, is therefore no sign that it's stable. In the other limit, if its carbon can also become graphite with no barrier, which may be too easy, the precursor alone first goes on depositing at 400 °C in rev-vdW-DF2. Only bare C atoms and chains become graphite, so any other fragments can jam the face, and delay that by over 100 K."}, {"member": "MoH2(EtCp)2", "note": "No temperature can be given in rev-vdW-DF2, r²SCAN+rVV10 and optB88-vdW. As the precursor lands, a ligand already lets go of much of its hold on the metal, so its binding includes that, and its first barriers aren't those of the whole molecule. Whether a search finds such a form is partly chance, and can make similar precursors' binding differ by over 2 eV. The precursor's carbon has no sink in the model's main runs, so any that stays shuts the face, and limits the growth by assumption. A lack of deposition by the precursor alone, or a window's upper end, is therefore no sign that it's stable. In the other limit, if its carbon can also become graphite with no barrier, which may be too easy, the precursor alone first goes on depositing at 200 °C in rev-vdW-DF2. Only bare C atoms and chains become graphite, so any other fragments can jam the face, and delay that by over 100 K.", "RPBE": 398.0}, {"member": "MoH2Cp2", "note": "No temperature can be given in rev-vdW-DF2, r²SCAN+rVV10, optB88-vdW and RPBE. As the precursor lands, a ligand already lets go of much of its hold on the metal, so its binding includes that, and its first barriers aren't those of the whole molecule. Whether a search finds such a form is partly chance, and can make similar precursors' binding differ by over 2 eV. The precursor's carbon has no sink in the model's main runs, so any that stays shuts the face, and limits the growth by assumption. A lack of deposition by the precursor alone, or a window's upper end, is therefore no sign that it's stable. In the other limit, if its carbon can also become graphite with no barrier, which may be too easy, the precursor alone first goes on depositing at 75 °C in rev-vdW-DF2. Only bare C atoms and chains become graphite, so any other fragments can jam the face, and delay that by over 100 K."}, {"member": "MoHCp(CO)3", "note": "No temperature can be given in rev-vdW-DF2, r²SCAN+rVV10 and optB88-vdW. The precursor's carbon has no sink in the model's main runs, so any that stays shuts the face, and limits the growth by assumption. A lack of deposition by the precursor alone, or a window's upper end, is therefore no sign that it's stable. In the other limit, if its carbon can also become graphite with no barrier, which may be too easy, the precursor alone first goes on depositing at 250 °C in rev-vdW-DF2. Only bare C atoms and chains become graphite, so any other fragments can jam the face, and delay that by over 100 K. Near or below the simulated amounts of O*, DFT's layers rebuild the face or react, so their saturation is unsure, and a real face may go on reacting.", "RPBE": 523.0}, {"member": "MoO2(acac)2", "note": "No temperature can be given in rev-vdW-DF2, r²SCAN+rVV10, optB88-vdW and RPBE. The precursor's carbon has no sink in the model's main runs, so any that stays shuts the face, and limits the growth by assumption. A lack of deposition by the precursor alone, or a window's upper end, is therefore no sign that it's stable. In the other limit, if its carbon can also become graphite with no barrier, which may be too easy, the precursor alone first goes on depositing at 625 °C in rev-vdW-DF2. Only bare C atoms and chains become graphite, so any other fragments can jam the face, and delay that by over 100 K. Near or below the simulated amounts of O*, DFT's layers rebuild the face or react, so their saturation is unsure, and a real face may go on reacting."}]}, {"quantity": "the lowest temperature at which one dose of the precursor by itself leaves a C atom a nm² in broken ligands, in K", "methods_and_checks": ["Our own mean-field simulations of thermal ALD on one face of the film, every 25 °C from 50 to 650 °C, with rate constants from plane-wave DFT: rev-vdW-DF2's structures and vibrations, and each functional's single points. Doses are 10 Pa of the precursor for 2 s and 100 Pa of each co-reactant for 10 s. optB88-vdW is close kin to rev-vdW-DF2, and RPBE has no dispersion, which can give a molecule a false barrier to landing. The model has only the film's own surface and buries free carbon only where a quantity says so, so it can miss the decomposition that ends a real window. It assumes that by-products never return, so that an uphill cycle can run, that a dose of Si or B limits itself, and that just one layer of a compound film can react in a cycle, and mixes freely. It also assumes that H and a co-reactant's own species don't crowd the precursor's, though in DFT's layers they do. Many windows rest on that, so a note gives rev-vdW-DF2's value with shared crowding where it differs. Each cycle has its own list of steps, whose choice can change a carbon-bearing precursor's growth hundreds of times, and decide whether there is any. A full layer can jam, since a step's products need their whole size in it, which can give a false lack of growth. Growth can be very sensitive to those sizes: making one residue 7% smaller cut one cycle's a hundredfold, and giving fragments that differ only in H their own sizes, in place of one, moved some onsets by over 200 K, in several functionals alike. Growth counts as the film's where it's near its composition, the precursor doesn't go on depositing with its residues, and no one foreign solid stays favoured, with over one atom a nm² of its foreign elements on the face, through all the doses (in unlimited growth, the precursor's) of the last cycle, or of most of the last ones where they swing. One usually is after some dose, so a real film may be impure. Growth doesn't count as self-limited where a longer dose of the precursor, or of a co-reactant with Al or Zn, was found to raise the deposit steeply, to several layers. All four functionals put every checked deposition from a halide, a carbonyl or RuO4 too far uphill, by about half of its enthalpy's mean size, so a lack of growth, or etching, may be false even where they agree. This model missed our pass mark against published processes (70% of each outcome right, and temperatures within 50 K, better than guessing their median and 75% in order). So did an earlier version, whose cases guided its changes. It ran at its own doses, on flat faces, and is fitted to no case, but wasn't built blind to any. Growth counted, self-limited or not, at any temperature that the paper tried, unless one foreign solid stayed favoured. The figures are rev-vdW-DF2's. Its new cases are too few for a pass. Of 6 processes that grew the metal, it grew it in 3, but all of those are just old cases with one more dose. In 6 that grew an oxide or a nitride, it grew no metal, but nothing else either. For 7 precursors, its temperatures of decomposition were a mean 219 K from the published ones (42% of the absolute temperature; +162 K with its sign), or 120 K (23%; +40 K) if their carbon can become graphite, against 85 K for guessing their median. Many of the published ones are only upper bounds, and one is disputed. On the old cases, which are no test of the changes, it grew the metal in 19 of the 24 that did (RPBE in 4, and rev-vdW-DF2 in 2 if every adsorbate crowds every other), and wrongly in 3 of the 11 that didn't. It was off by 78 K (16%; +58 K) in 18 lowest reported temperatures of growth, against 47 K for guessing, and by 267 K (50%; +255 K) in 8 of decomposition, or 126 K (24%; +37 K) with graphite, against 86 K. Temperatures outside 50 to 650 °C count as those ends, and without graphite 9 of the 15 precursors didn't decompose below 650 °C. Most of the processes that grew the metal burn the ligands of Ru, Rh or Ir, and none confirms the model's growth from a chloride, or of a silicide or an aluminide. The model also missed our pass mark on published processes for Co, Cu, Ni, Pt, W and four nitrides, with no silicide or aluminide among them. They were listed beforehand, but the model was then changed after runs on closely related cycles, and a few weren't calculated. In rev-vdW-DF2 it grew the metal in 13 of 15 that did (7 if every adsorbate crowds every other, and 4 in RPBE), though two of those were only a Cu precursor's own decomposition. The count stayed at 13 until more of nitrogen's steps were added, which made it 14, but that came after these results had been seen, so the gain is no test. It grew the metal in just 2 of 12 more that had been set aside as poorer tests. It grew a conducting nitride in 2 of 10 that did, and only from 450 °C. Of 28 that gave an oxide, another nitride or nothing, it wrongly grew the conductor in 11 (4 with that crowding), and nothing in 14. With O₂ or O₃ as the only co-reactant, all 12 processes of Co, Cu, Ni and W really gave oxides, but it gave the metal in 7. It was off by a mean 122 K (23% of the absolute temperature; +89 K with its sign) in 11 lowest reported temperatures of growth, most of all on the nitrides, against 79 K for guessing their median. In 11 temperatures of decomposition, many only bounds and none on Cu or Ni, it was off by 264 K (51%; +264 K), or 135 K (26%; +84 K) with graphite, against 66 K. Those figures count as 650 °C the 2 that didn't grow below that, and the 7 that didn't decompose (1 with graphite)."], "members": [{"member": "Mo((CH3)3CN)2(N(CH3)2)2", "note": "None up to 923 K in RPBE. Perhaps lower in rev-vdW-DF2, r²SCAN+rVV10 and optB88-vdW. The precursor's carbon has no sink in the model's main runs, so any that stays shuts the face, and limits the growth by assumption. A lack of deposition by the precursor alone, or a window's upper end, is therefore no sign that it's stable. In the other limit, if its carbon can also become graphite with no barrier, which may be too easy, the precursor alone first goes on depositing at 550 °C in rev-vdW-DF2. Only bare C atoms and chains become graphite, so any other fragments can jam the face, and delay that by over 100 K."}, {"member": "Mo((CH3)3CN)2Cl2", "note": "Perhaps lower in rev-vdW-DF2, r²SCAN+rVV10, optB88-vdW and RPBE. The precursor's carbon has no sink in the model's main runs, so any that stays shuts the face, and limits the growth by assumption. A lack of deposition by the precursor alone, or a window's upper end, is therefore no sign that it's stable. In the other limit, if its carbon can also become graphite with no barrier, which may be too easy, the precursor alone first goes on depositing at 625 °C in rev-vdW-DF2. Only bare C atoms and chains become graphite, so any other fragments can jam the face, and delay that by over 100 K."}, {"member": "Mo(C6H6)(CO)3", "note": "At 350 °C in rev-vdW-DF2 the deposit rises in step with the precursor's dose, though the precursor alone deposits almost nothing. That run has only the shared steps, and may crowd the precursor's own O, N or Si differently, so either result may be false. The precursor's carbon has no sink in the model's main runs, so any that stays shuts the face, and limits the growth by assumption. A lack of deposition by the precursor alone, or a window's upper end, is therefore no sign that it's stable. In the other limit, if its carbon can also become graphite with no barrier, which may be too easy, the precursor alone first goes on depositing at 225 °C in rev-vdW-DF2. Only bare C atoms and chains become graphite, so any other fragments can jam the face, and delay that by over 100 K. Near or below the simulated amounts of O*, DFT's layers rebuild the face or react, so their saturation is unsure, and a real face may go on reacting.", "rev-vdW-DF2": 473.0, "r²SCAN+rVV10": 498.0, "optB88-vdW": 473.0, "RPBE": 373.0}, {"member": "Mo(C6H6)2", "note": "Perhaps lower in rev-vdW-DF2, r²SCAN+rVV10, optB88-vdW and RPBE. The precursor's carbon has no sink in the model's main runs, so any that stays shuts the face, and limits the growth by assumption. A lack of deposition by the precursor alone, or a window's upper end, is therefore no sign that it's stable. In the other limit, if its carbon can also become graphite with no barrier, which may be too easy, the precursor alone first goes on depositing at 150 °C in rev-vdW-DF2. Only bare C atoms and chains become graphite, so any other fragments can jam the face, and delay that by over 100 K."}, {"member": "Mo(CH2CHCH2)4", "note": "Perhaps lower in rev-vdW-DF2, r²SCAN+rVV10, optB88-vdW and RPBE. As the precursor lands, a ligand already lets go of much of its hold on the metal, so its binding includes that, and its first barriers aren't those of the whole molecule. Whether a search finds such a form is partly chance, and can make similar precursors' binding differ by over 2 eV. The precursor's carbon has no sink in the model's main runs, so any that stays shuts the face, and limits the growth by assumption. A lack of deposition by the precursor alone, or a window's upper end, is therefore no sign that it's stable. In the other limit, if its carbon can also become graphite with no barrier, which may be too easy, the precursor alone first goes on depositing at 225 °C in rev-vdW-DF2. Only bare C atoms and chains become graphite, so any other fragments can jam the face, and delay that by over 100 K."}, {"member": "Mo(CH2CHCH2)Cp(CO)2", "note": "Perhaps lower in rev-vdW-DF2, r²SCAN+rVV10, optB88-vdW and RPBE. As the precursor lands, a ligand already lets go of much of its hold on the metal, so its binding includes that, and its first barriers aren't those of the whole molecule. Whether a search finds such a form is partly chance, and can make similar precursors' binding differ by over 2 eV. The precursor's carbon has no sink in the model's main runs, so any that stays shuts the face, and limits the growth by assumption. A lack of deposition by the precursor alone, or a window's upper end, is therefore no sign that it's stable. In the other limit, if its carbon can also become graphite with no barrier, which may be too easy, the precursor alone first goes on depositing at 525 °C in rev-vdW-DF2. Only bare C atoms and chains become graphite, so any other fragments can jam the face, and delay that by over 100 K. Near or below the simulated amounts of O*, DFT's layers rebuild the face or react, so their saturation is unsure, and a real face may go on reacting."}, {"member": "Mo(CH2CHCHCH2)3", "note": "Perhaps lower in rev-vdW-DF2, r²SCAN+rVV10, optB88-vdW and RPBE. As the precursor lands, a ligand already lets go of much of its hold on the metal, so its binding includes that, and its first barriers aren't those of the whole molecule. Whether a search finds such a form is partly chance, and can make similar precursors' binding differ by over 2 eV. The precursor's carbon has no sink in the model's main runs, so any that stays shuts the face, and limits the growth by assumption. A lack of deposition by the precursor alone, or a window's upper end, is therefore no sign that it's stable. In the other limit, if its carbon can also become graphite with no barrier, which may be too easy, the precursor alone first goes on depositing at 125 °C in rev-vdW-DF2. Only bare C atoms and chains become graphite, so any other fragments can jam the face, and delay that by over 100 K."}, {"member": "Mo(CO)6", "note": "The precursor's carbon has no sink in the model's main runs, so any that stays shuts the face, and limits the growth by assumption. A lack of deposition by the precursor alone, or a window's upper end, is therefore no sign that it's stable. In the other limit, if its carbon can also become graphite with no barrier, which may be too easy, the precursor alone first goes on depositing at 125 °C in rev-vdW-DF2. Only bare C atoms and chains become graphite, so any other fragments can jam the face, and delay that by over 100 K. Near or below the simulated amounts of O*, DFT's layers rebuild the face or react, so their saturation is unsure, and a real face may go on reacting.", "rev-vdW-DF2": 473.0, "r²SCAN+rVV10": 523.0, "optB88-vdW": 448.0, "RPBE": 398.0}, {"member": "Mo(N(CH3)2)4", "note": "Perhaps lower in rev-vdW-DF2, r²SCAN+rVV10, optB88-vdW and RPBE. The precursor's carbon has no sink in the model's main runs, so any that stays shuts the face, and limits the growth by assumption. A lack of deposition by the precursor alone, or a window's upper end, is therefore no sign that it's stable. In the other limit, if its carbon can also become graphite with no barrier, which may be too easy, the precursor alone first goes on depositing at 525 °C in rev-vdW-DF2. Only bare C atoms and chains become graphite, so any other fragments can jam the face, and delay that by over 100 K."}, {"member": "Mo(PhEt)2", "note": "None up to 923 K in RPBE. Perhaps lower in rev-vdW-DF2, r²SCAN+rVV10 and optB88-vdW. The precursor's carbon has no sink in the model's main runs, so any that stays shuts the face, and limits the growth by assumption. A lack of deposition by the precursor alone, or a window's upper end, is therefore no sign that it's stable. In the other limit, if its carbon can also become graphite with no barrier, which may be too easy, the precursor alone first goes on depositing at 200 °C in rev-vdW-DF2. Only bare C atoms and chains become graphite, so any other fragments can jam the face, and delay that by over 100 K."}, {"member": "Mo(PhMe)2", "note": "None up to 923 K in RPBE. Perhaps lower in rev-vdW-DF2, r²SCAN+rVV10 and optB88-vdW. Its outcome depends on steps whose tops weren't found. The precursor's carbon has no sink in the model's main runs, so any that stays shuts the face, and limits the growth by assumption. A lack of deposition by the precursor alone, or a window's upper end, is therefore no sign that it's stable. In the other limit, if its carbon can also become graphite with no barrier, which may be too easy, the precursor alone first goes on depositing at 100 °C in rev-vdW-DF2. Only bare C atoms and chains become graphite, so any other fragments can jam the face, and delay that by over 100 K."}, {"member": "Mo(acac)3", "note": "Perhaps lower in RPBE. With shared crowding, 373 K. As the precursor lands, a ligand already lets go of much of its hold on the metal, so its binding includes that, and its first barriers aren't those of the whole molecule. Whether a search finds such a form is partly chance, and can make similar precursors' binding differ by over 2 eV. The precursor's carbon has no sink in the model's main runs, so any that stays shuts the face, and limits the growth by assumption. A lack of deposition by the precursor alone, or a window's upper end, is therefore no sign that it's stable. In the other limit, if its carbon can also become graphite with no barrier, which may be too easy, the precursor alone first goes on depositing at 625 °C in rev-vdW-DF2. Only bare C atoms and chains become graphite, so any other fragments can jam the face, and delay that by over 100 K. Near or below the simulated amounts of O*, DFT's layers rebuild the face or react, so their saturation is unsure, and a real face may go on reacting.", "rev-vdW-DF2": 348.0, "r²SCAN+rVV10": 423.0, "optB88-vdW": 348.0}, {"member": "MoCp(CO)2(NO)", "note": "The precursor's carbon has no sink in the model's main runs, so any that stays shuts the face, and limits the growth by assumption. A lack of deposition by the precursor alone, or a window's upper end, is therefore no sign that it's stable. In the other limit, if its carbon can also become graphite with no barrier, which may be too easy, the precursor alone first goes on depositing at 575 °C in rev-vdW-DF2. Only bare C atoms and chains become graphite, so any other fragments can jam the face, and delay that by over 100 K. Near or below the simulated amounts of O*, DFT's layers rebuild the face or react, so their saturation is unsure, and a real face may go on reacting.", "rev-vdW-DF2": 673.0, "r²SCAN+rVV10": 723.0, "optB88-vdW": 698.0, "RPBE": 648.0}, {"member": "MoCp2Cl2", "note": "Perhaps lower in rev-vdW-DF2, r²SCAN+rVV10, optB88-vdW and RPBE. As the precursor lands, a ligand already lets go of much of its hold on the metal, so its binding includes that, and its first barriers aren't those of the whole molecule. Whether a search finds such a form is partly chance, and can make similar precursors' binding differ by over 2 eV. The precursor's carbon has no sink in the model's main runs, so any that stays shuts the face, and limits the growth by assumption. A lack of deposition by the precursor alone, or a window's upper end, is therefore no sign that it's stable. In the other limit, if its carbon can also become graphite with no barrier, which may be too easy, the precursor alone first goes on depositing at 400 °C in rev-vdW-DF2. Only bare C atoms and chains become graphite, so any other fragments can jam the face, and delay that by over 100 K."}, {"member": "MoH2(EtCp)2", "note": "Perhaps lower in rev-vdW-DF2, r²SCAN+rVV10, optB88-vdW and RPBE. As the precursor lands, a ligand already lets go of much of its hold on the metal, so its binding includes that, and its first barriers aren't those of the whole molecule. Whether a search finds such a form is partly chance, and can make similar precursors' binding differ by over 2 eV. The precursor's carbon has no sink in the model's main runs, so any that stays shuts the face, and limits the growth by assumption. A lack of deposition by the precursor alone, or a window's upper end, is therefore no sign that it's stable. In the other limit, if its carbon can also become graphite with no barrier, which may be too easy, the precursor alone first goes on depositing at 200 °C in rev-vdW-DF2. Only bare C atoms and chains become graphite, so any other fragments can jam the face, and delay that by over 100 K."}, {"member": "MoH2Cp2", "note": "Perhaps lower in rev-vdW-DF2, r²SCAN+rVV10, optB88-vdW and RPBE. As the precursor lands, a ligand already lets go of much of its hold on the metal, so its binding includes that, and its first barriers aren't those of the whole molecule. Whether a search finds such a form is partly chance, and can make similar precursors' binding differ by over 2 eV. The precursor's carbon has no sink in the model's main runs, so any that stays shuts the face, and limits the growth by assumption. A lack of deposition by the precursor alone, or a window's upper end, is therefore no sign that it's stable. In the other limit, if its carbon can also become graphite with no barrier, which may be too easy, the precursor alone first goes on depositing at 75 °C in rev-vdW-DF2. Only bare C atoms and chains become graphite, so any other fragments can jam the face, and delay that by over 100 K."}, {"member": "MoHCp(CO)3", "note": "With shared crowding, 473 K. The precursor's carbon has no sink in the model's main runs, so any that stays shuts the face, and limits the growth by assumption. A lack of deposition by the precursor alone, or a window's upper end, is therefore no sign that it's stable. In the other limit, if its carbon can also become graphite with no barrier, which may be too easy, the precursor alone first goes on depositing at 250 °C in rev-vdW-DF2. Only bare C atoms and chains become graphite, so any other fragments can jam the face, and delay that by over 100 K. Near or below the simulated amounts of O*, DFT's layers rebuild the face or react, so their saturation is unsure, and a real face may go on reacting.", "rev-vdW-DF2": 523.0, "r²SCAN+rVV10": 548.0, "optB88-vdW": 498.0, "RPBE": 448.0}, {"member": "MoO2(acac)2", "note": "Perhaps lower in rev-vdW-DF2, r²SCAN+rVV10, optB88-vdW and RPBE. The precursor's carbon has no sink in the model's main runs, so any that stays shuts the face, and limits the growth by assumption. A lack of deposition by the precursor alone, or a window's upper end, is therefore no sign that it's stable. In the other limit, if its carbon can also become graphite with no barrier, which may be too easy, the precursor alone first goes on depositing at 625 °C in rev-vdW-DF2. Only bare C atoms and chains become graphite, so any other fragments can jam the face, and delay that by over 100 K. Near or below the simulated amounts of O*, DFT's layers rebuild the face or react, so their saturation is unsure, and a real face may go on reacting."}]}, {"quantity": "the lowest temperature at which the precursor by itself goes on depositing if its carbon can also become graphite with no barrier, in K", "methods_and_checks": ["Our own mean-field simulations of thermal ALD on one face of the film, every 25 °C from 50 to 650 °C, with rate constants from plane-wave DFT: rev-vdW-DF2's structures and vibrations, and each functional's single points. Doses are 10 Pa of the precursor for 2 s and 100 Pa of each co-reactant for 10 s. optB88-vdW is close kin to rev-vdW-DF2, and RPBE has no dispersion, which can give a molecule a false barrier to landing. The model has only the film's own surface and buries free carbon only where a quantity says so, so it can miss the decomposition that ends a real window. It assumes that by-products never return, so that an uphill cycle can run, that a dose of Si or B limits itself, and that just one layer of a compound film can react in a cycle, and mixes freely. It also assumes that H and a co-reactant's own species don't crowd the precursor's, though in DFT's layers they do. Many windows rest on that, so a note gives rev-vdW-DF2's value with shared crowding where it differs. Each cycle has its own list of steps, whose choice can change a carbon-bearing precursor's growth hundreds of times, and decide whether there is any. A full layer can jam, since a step's products need their whole size in it, which can give a false lack of growth. Growth can be very sensitive to those sizes: making one residue 7% smaller cut one cycle's a hundredfold, and giving fragments that differ only in H their own sizes, in place of one, moved some onsets by over 200 K, in several functionals alike. Growth counts as the film's where it's near its composition, the precursor doesn't go on depositing with its residues, and no one foreign solid stays favoured, with over one atom a nm² of its foreign elements on the face, through all the doses (in unlimited growth, the precursor's) of the last cycle, or of most of the last ones where they swing. One usually is after some dose, so a real film may be impure. Growth doesn't count as self-limited where a longer dose of the precursor, or of a co-reactant with Al or Zn, was found to raise the deposit steeply, to several layers. All four functionals put every checked deposition from a halide, a carbonyl or RuO4 too far uphill, by about half of its enthalpy's mean size, so a lack of growth, or etching, may be false even where they agree. This model missed our pass mark against published processes (70% of each outcome right, and temperatures within 50 K, better than guessing their median and 75% in order). So did an earlier version, whose cases guided its changes. It ran at its own doses, on flat faces, and is fitted to no case, but wasn't built blind to any. Growth counted, self-limited or not, at any temperature that the paper tried, unless one foreign solid stayed favoured. The figures are rev-vdW-DF2's. Its new cases are too few for a pass. Of 6 processes that grew the metal, it grew it in 3, but all of those are just old cases with one more dose. In 6 that grew an oxide or a nitride, it grew no metal, but nothing else either. For 7 precursors, its temperatures of decomposition were a mean 219 K from the published ones (42% of the absolute temperature; +162 K with its sign), or 120 K (23%; +40 K) if their carbon can become graphite, against 85 K for guessing their median. Many of the published ones are only upper bounds, and one is disputed. On the old cases, which are no test of the changes, it grew the metal in 19 of the 24 that did (RPBE in 4, and rev-vdW-DF2 in 2 if every adsorbate crowds every other), and wrongly in 3 of the 11 that didn't. It was off by 78 K (16%; +58 K) in 18 lowest reported temperatures of growth, against 47 K for guessing, and by 267 K (50%; +255 K) in 8 of decomposition, or 126 K (24%; +37 K) with graphite, against 86 K. Temperatures outside 50 to 650 °C count as those ends, and without graphite 9 of the 15 precursors didn't decompose below 650 °C. Most of the processes that grew the metal burn the ligands of Ru, Rh or Ir, and none confirms the model's growth from a chloride, or of a silicide or an aluminide. The model also missed our pass mark on published processes for Co, Cu, Ni, Pt, W and four nitrides, with no silicide or aluminide among them. They were listed beforehand, but the model was then changed after runs on closely related cycles, and a few weren't calculated. In rev-vdW-DF2 it grew the metal in 13 of 15 that did (7 if every adsorbate crowds every other, and 4 in RPBE), though two of those were only a Cu precursor's own decomposition. The count stayed at 13 until more of nitrogen's steps were added, which made it 14, but that came after these results had been seen, so the gain is no test. It grew the metal in just 2 of 12 more that had been set aside as poorer tests. It grew a conducting nitride in 2 of 10 that did, and only from 450 °C. Of 28 that gave an oxide, another nitride or nothing, it wrongly grew the conductor in 11 (4 with that crowding), and nothing in 14. With O₂ or O₃ as the only co-reactant, all 12 processes of Co, Cu, Ni and W really gave oxides, but it gave the metal in 7. It was off by a mean 122 K (23% of the absolute temperature; +89 K with its sign) in 11 lowest reported temperatures of growth, most of all on the nitrides, against 79 K for guessing their median. In 11 temperatures of decomposition, many only bounds and none on Cu or Ni, it was off by 264 K (51%; +264 K), or 135 K (26%; +84 K) with graphite, against 66 K. Those figures count as 650 °C the 2 that didn't grow below that, and the 7 that didn't decompose (1 with graphite)."], "members": [{"member": "Mo((CH3)3CN)2(N(CH3)2)2", "note": "No temperature can be given in RPBE. The precursor's carbon has no sink in the model's main runs, so any that stays shuts the face, and limits the growth by assumption. A lack of deposition by the precursor alone, or a window's upper end, is therefore no sign that it's stable. In the other limit, if its carbon can also become graphite with no barrier, which may be too easy, the precursor alone first goes on depositing at 550 °C in rev-vdW-DF2. Only bare C atoms and chains become graphite, so any other fragments can jam the face, and delay that by over 100 K.", "rev-vdW-DF2": 823.0, "r²SCAN+rVV10": 873.0, "optB88-vdW": 823.0}, {"member": "Mo((CH3)3CN)2Cl2", "note": "No temperature can be given in RPBE. With shared crowding, none. The precursor's carbon has no sink in the model's main runs, so any that stays shuts the face, and limits the growth by assumption. A lack of deposition by the precursor alone, or a window's upper end, is therefore no sign that it's stable. In the other limit, if its carbon can also become graphite with no barrier, which may be too easy, the precursor alone first goes on depositing at 625 °C in rev-vdW-DF2. Only bare C atoms and chains become graphite, so any other fragments can jam the face, and delay that by over 100 K.", "rev-vdW-DF2": 898.0, "r²SCAN+rVV10": 873.0, "optB88-vdW": 898.0}, {"member": "Mo(C6H6)(CO)3", "note": "At 350 °C in rev-vdW-DF2 the deposit rises in step with the precursor's dose, though the precursor alone deposits almost nothing. That run has only the shared steps, and may crowd the precursor's own O, N or Si differently, so either result may be false. The precursor's carbon has no sink in the model's main runs, so any that stays shuts the face, and limits the growth by assumption. A lack of deposition by the precursor alone, or a window's upper end, is therefore no sign that it's stable. In the other limit, if its carbon can also become graphite with no barrier, which may be too easy, the precursor alone first goes on depositing at 225 °C in rev-vdW-DF2. Only bare C atoms and chains become graphite, so any other fragments can jam the face, and delay that by over 100 K. Near or below the simulated amounts of O*, DFT's layers rebuild the face or react, so their saturation is unsure, and a real face may go on reacting.", "rev-vdW-DF2": 498.0, "r²SCAN+rVV10": 523.0, "optB88-vdW": 498.0, "RPBE": 373.0}, {"member": "Mo(C6H6)2", "note": "Perhaps lower in RPBE. The precursor's carbon has no sink in the model's main runs, so any that stays shuts the face, and limits the growth by assumption. A lack of deposition by the precursor alone, or a window's upper end, is therefore no sign that it's stable. In the other limit, if its carbon can also become graphite with no barrier, which may be too easy, the precursor alone first goes on depositing at 150 °C in rev-vdW-DF2. Only bare C atoms and chains become graphite, so any other fragments can jam the face, and delay that by over 100 K.", "rev-vdW-DF2": 423.0, "r²SCAN+rVV10": 423.0, "optB88-vdW": 423.0}, {"member": "Mo(CH2CHCH2)4", "note": "As the precursor lands, a ligand already lets go of much of its hold on the metal, so its binding includes that, and its first barriers aren't those of the whole molecule. Whether a search finds such a form is partly chance, and can make similar precursors' binding differ by over 2 eV. The precursor's carbon has no sink in the model's main runs, so any that stays shuts the face, and limits the growth by assumption. A lack of deposition by the precursor alone, or a window's upper end, is therefore no sign that it's stable. In the other limit, if its carbon can also become graphite with no barrier, which may be too easy, the precursor alone first goes on depositing at 225 °C in rev-vdW-DF2. Only bare C atoms and chains become graphite, so any other fragments can jam the face, and delay that by over 100 K.", "rev-vdW-DF2": 498.0, "r²SCAN+rVV10": 523.0, "optB88-vdW": 448.0, "RPBE": 448.0}, {"member": "Mo(CH2CHCH2)Cp(CO)2", "note": "With shared crowding, 748 K. As the precursor lands, a ligand already lets go of much of its hold on the metal, so its binding includes that, and its first barriers aren't those of the whole molecule. Whether a search finds such a form is partly chance, and can make similar precursors' binding differ by over 2 eV. The precursor's carbon has no sink in the model's main runs, so any that stays shuts the face, and limits the growth by assumption. A lack of deposition by the precursor alone, or a window's upper end, is therefore no sign that it's stable. In the other limit, if its carbon can also become graphite with no barrier, which may be too easy, the precursor alone first goes on depositing at 525 °C in rev-vdW-DF2. Only bare C atoms and chains become graphite, so any other fragments can jam the face, and delay that by over 100 K. Near or below the simulated amounts of O*, DFT's layers rebuild the face or react, so their saturation is unsure, and a real face may go on reacting.", "rev-vdW-DF2": 798.0, "r²SCAN+rVV10": 873.0, "optB88-vdW": 823.0}, {"member": "Mo(CH2CHCHCH2)3", "note": "As the precursor lands, a ligand already lets go of much of its hold on the metal, so its binding includes that, and its first barriers aren't those of the whole molecule. Whether a search finds such a form is partly chance, and can make similar precursors' binding differ by over 2 eV. The precursor's carbon has no sink in the model's main runs, so any that stays shuts the face, and limits the growth by assumption. A lack of deposition by the precursor alone, or a window's upper end, is therefore no sign that it's stable. In the other limit, if its carbon can also become graphite with no barrier, which may be too easy, the precursor alone first goes on depositing at 125 °C in rev-vdW-DF2. Only bare C atoms and chains become graphite, so any other fragments can jam the face, and delay that by over 100 K.", "rev-vdW-DF2": 398.0, "r²SCAN+rVV10": 423.0, "optB88-vdW": 348.0, "RPBE": 348.0}, {"member": "Mo(CO)6", "note": "Perhaps lower in RPBE. The precursor's carbon has no sink in the model's main runs, so any that stays shuts the face, and limits the growth by assumption. A lack of deposition by the precursor alone, or a window's upper end, is therefore no sign that it's stable. In the other limit, if its carbon can also become graphite with no barrier, which may be too easy, the precursor alone first goes on depositing at 125 °C in rev-vdW-DF2. Only bare C atoms and chains become graphite, so any other fragments can jam the face, and delay that by over 100 K. Near or below the simulated amounts of O*, DFT's layers rebuild the face or react, so their saturation is unsure, and a real face may go on reacting.", "rev-vdW-DF2": 398.0, "r²SCAN+rVV10": 423.0, "optB88-vdW": 398.0}, {"member": "Mo(N(CH3)2)4", "note": "No temperature can be given in RPBE. The precursor's carbon has no sink in the model's main runs, so any that stays shuts the face, and limits the growth by assumption. A lack of deposition by the precursor alone, or a window's upper end, is therefore no sign that it's stable. In the other limit, if its carbon can also become graphite with no barrier, which may be too easy, the precursor alone first goes on depositing at 525 °C in rev-vdW-DF2. Only bare C atoms and chains become graphite, so any other fragments can jam the face, and delay that by over 100 K.", "rev-vdW-DF2": 798.0, "r²SCAN+rVV10": 848.0, "optB88-vdW": 798.0}, {"member": "Mo(PhEt)2", "note": "No temperature can be given in RPBE. The precursor's carbon has no sink in the model's main runs, so any that stays shuts the face, and limits the growth by assumption. A lack of deposition by the precursor alone, or a window's upper end, is therefore no sign that it's stable. In the other limit, if its carbon can also become graphite with no barrier, which may be too easy, the precursor alone first goes on depositing at 200 °C in rev-vdW-DF2. Only bare C atoms and chains become graphite, so any other fragments can jam the face, and delay that by over 100 K.", "rev-vdW-DF2": 473.0, "r²SCAN+rVV10": 523.0, "optB88-vdW": 473.0}, {"member": "Mo(PhMe)2", "note": "No temperature can be given in RPBE. Its outcome depends on steps whose tops weren't found. The precursor's carbon has no sink in the model's main runs, so any that stays shuts the face, and limits the growth by assumption. A lack of deposition by the precursor alone, or a window's upper end, is therefore no sign that it's stable. In the other limit, if its carbon can also become graphite with no barrier, which may be too easy, the precursor alone first goes on depositing at 100 °C in rev-vdW-DF2. Only bare C atoms and chains become graphite, so any other fragments can jam the face, and delay that by over 100 K.", "rev-vdW-DF2": 373.0, "r²SCAN+rVV10": 373.0, "optB88-vdW": 373.0}, {"member": "Mo(acac)3", "note": "No temperature can be given in r²SCAN+rVV10 and RPBE. As the precursor lands, a ligand already lets go of much of its hold on the metal, so its binding includes that, and its first barriers aren't those of the whole molecule. Whether a search finds such a form is partly chance, and can make similar precursors' binding differ by over 2 eV. The precursor's carbon has no sink in the model's main runs, so any that stays shuts the face, and limits the growth by assumption. A lack of deposition by the precursor alone, or a window's upper end, is therefore no sign that it's stable. In the other limit, if its carbon can also become graphite with no barrier, which may be too easy, the precursor alone first goes on depositing at 625 °C in rev-vdW-DF2. Only bare C atoms and chains become graphite, so any other fragments can jam the face, and delay that by over 100 K. Near or below the simulated amounts of O*, DFT's layers rebuild the face or react, so their saturation is unsure, and a real face may go on reacting.", "rev-vdW-DF2": 898.0, "optB88-vdW": 898.0}, {"member": "MoCp(CO)2(NO)", "note": "The precursor's carbon has no sink in the model's main runs, so any that stays shuts the face, and limits the growth by assumption. A lack of deposition by the precursor alone, or a window's upper end, is therefore no sign that it's stable. In the other limit, if its carbon can also become graphite with no barrier, which may be too easy, the precursor alone first goes on depositing at 575 °C in rev-vdW-DF2. Only bare C atoms and chains become graphite, so any other fragments can jam the face, and delay that by over 100 K. Near or below the simulated amounts of O*, DFT's layers rebuild the face or react, so their saturation is unsure, and a real face may go on reacting.", "rev-vdW-DF2": 848.0, "r²SCAN+rVV10": 923.0, "optB88-vdW": 823.0, "RPBE": 873.0}, {"member": "MoCp2Cl2", "note": "As the precursor lands, a ligand already lets go of much of its hold on the metal, so its binding includes that, and its first barriers aren't those of the whole molecule. Whether a search finds such a form is partly chance, and can make similar precursors' binding differ by over 2 eV. The precursor's carbon has no sink in the model's main runs, so any that stays shuts the face, and limits the growth by assumption. A lack of deposition by the precursor alone, or a window's upper end, is therefore no sign that it's stable. In the other limit, if its carbon can also become graphite with no barrier, which may be too easy, the precursor alone first goes on depositing at 400 °C in rev-vdW-DF2. Only bare C atoms and chains become graphite, so any other fragments can jam the face, and delay that by over 100 K.", "rev-vdW-DF2": 673.0, "r²SCAN+rVV10": 548.0, "optB88-vdW": 673.0, "RPBE": 698.0}, {"member": "MoH2(EtCp)2", "note": "As the precursor lands, a ligand already lets go of much of its hold on the metal, so its binding includes that, and its first barriers aren't those of the whole molecule. Whether a search finds such a form is partly chance, and can make similar precursors' binding differ by over 2 eV. The precursor's carbon has no sink in the model's main runs, so any that stays shuts the face, and limits the growth by assumption. A lack of deposition by the precursor alone, or a window's upper end, is therefore no sign that it's stable. In the other limit, if its carbon can also become graphite with no barrier, which may be too easy, the precursor alone first goes on depositing at 200 °C in rev-vdW-DF2. Only bare C atoms and chains become graphite, so any other fragments can jam the face, and delay that by over 100 K.", "rev-vdW-DF2": 473.0, "r²SCAN+rVV10": 498.0, "optB88-vdW": 473.0, "RPBE": 423.0}, {"member": "MoH2Cp2", "note": "With shared crowding, 473 K. As the precursor lands, a ligand already lets go of much of its hold on the metal, so its binding includes that, and its first barriers aren't those of the whole molecule. Whether a search finds such a form is partly chance, and can make similar precursors' binding differ by over 2 eV. The precursor's carbon has no sink in the model's main runs, so any that stays shuts the face, and limits the growth by assumption. A lack of deposition by the precursor alone, or a window's upper end, is therefore no sign that it's stable. In the other limit, if its carbon can also become graphite with no barrier, which may be too easy, the precursor alone first goes on depositing at 75 °C in rev-vdW-DF2. Only bare C atoms and chains become graphite, so any other fragments can jam the face, and delay that by over 100 K.", "rev-vdW-DF2": 348.0, "r²SCAN+rVV10": 373.0, "optB88-vdW": 448.0, "RPBE": 373.0}, {"member": "MoHCp(CO)3", "note": "With shared crowding, 473 K. The precursor's carbon has no sink in the model's main runs, so any that stays shuts the face, and limits the growth by assumption. A lack of deposition by the precursor alone, or a window's upper end, is therefore no sign that it's stable. In the other limit, if its carbon can also become graphite with no barrier, which may be too easy, the precursor alone first goes on depositing at 250 °C in rev-vdW-DF2. Only bare C atoms and chains become graphite, so any other fragments can jam the face, and delay that by over 100 K. Near or below the simulated amounts of O*, DFT's layers rebuild the face or react, so their saturation is unsure, and a real face may go on reacting.", "rev-vdW-DF2": 523.0, "r²SCAN+rVV10": 548.0, "optB88-vdW": 498.0, "RPBE": 423.0}, {"member": "MoO2(acac)2", "note": "No temperature can be given in r²SCAN+rVV10 and RPBE. The precursor's carbon has no sink in the model's main runs, so any that stays shuts the face, and limits the growth by assumption. A lack of deposition by the precursor alone, or a window's upper end, is therefore no sign that it's stable. In the other limit, if its carbon can also become graphite with no barrier, which may be too easy, the precursor alone first goes on depositing at 625 °C in rev-vdW-DF2. Only bare C atoms and chains become graphite, so any other fragments can jam the face, and delay that by over 100 K. Near or below the simulated amounts of O*, DFT's layers rebuild the face or react, so their saturation is unsure, and a real face may go on reacting.", "rev-vdW-DF2": 898.0, "optB88-vdW": 898.0}]}, {"quantity": "the width of the film's window of self-limited growth up to 400 °C, in K (25 for each temperature in it)", "methods_and_checks": ["Our own mean-field simulations of thermal ALD on one face of the film, every 25 °C from 50 to 650 °C, with rate constants from plane-wave DFT: rev-vdW-DF2's structures and vibrations, and each functional's single points. Doses are 10 Pa of the precursor for 2 s and 100 Pa of each co-reactant for 10 s. optB88-vdW is close kin to rev-vdW-DF2, and RPBE has no dispersion, which can give a molecule a false barrier to landing. The model has only the film's own surface and buries free carbon only where a quantity says so, so it can miss the decomposition that ends a real window. It assumes that by-products never return, so that an uphill cycle can run, that a dose of Si or B limits itself, and that just one layer of a compound film can react in a cycle, and mixes freely. It also assumes that H and a co-reactant's own species don't crowd the precursor's, though in DFT's layers they do. Many windows rest on that, so a note gives rev-vdW-DF2's value with shared crowding where it differs. Each cycle has its own list of steps, whose choice can change a carbon-bearing precursor's growth hundreds of times, and decide whether there is any. A full layer can jam, since a step's products need their whole size in it, which can give a false lack of growth. Growth can be very sensitive to those sizes: making one residue 7% smaller cut one cycle's a hundredfold, and giving fragments that differ only in H their own sizes, in place of one, moved some onsets by over 200 K, in several functionals alike. Growth counts as the film's where it's near its composition, the precursor doesn't go on depositing with its residues, and no one foreign solid stays favoured, with over one atom a nm² of its foreign elements on the face, through all the doses (in unlimited growth, the precursor's) of the last cycle, or of most of the last ones where they swing. One usually is after some dose, so a real film may be impure. Growth doesn't count as self-limited where a longer dose of the precursor, or of a co-reactant with Al or Zn, was found to raise the deposit steeply, to several layers. All four functionals put every checked deposition from a halide, a carbonyl or RuO4 too far uphill, by about half of its enthalpy's mean size, so a lack of growth, or etching, may be false even where they agree. This model missed our pass mark against published processes (70% of each outcome right, and temperatures within 50 K, better than guessing their median and 75% in order). So did an earlier version, whose cases guided its changes. It ran at its own doses, on flat faces, and is fitted to no case, but wasn't built blind to any. Growth counted, self-limited or not, at any temperature that the paper tried, unless one foreign solid stayed favoured. The figures are rev-vdW-DF2's. Its new cases are too few for a pass. Of 6 processes that grew the metal, it grew it in 3, but all of those are just old cases with one more dose. In 6 that grew an oxide or a nitride, it grew no metal, but nothing else either. For 7 precursors, its temperatures of decomposition were a mean 219 K from the published ones (42% of the absolute temperature; +162 K with its sign), or 120 K (23%; +40 K) if their carbon can become graphite, against 85 K for guessing their median. Many of the published ones are only upper bounds, and one is disputed. On the old cases, which are no test of the changes, it grew the metal in 19 of the 24 that did (RPBE in 4, and rev-vdW-DF2 in 2 if every adsorbate crowds every other), and wrongly in 3 of the 11 that didn't. It was off by 78 K (16%; +58 K) in 18 lowest reported temperatures of growth, against 47 K for guessing, and by 267 K (50%; +255 K) in 8 of decomposition, or 126 K (24%; +37 K) with graphite, against 86 K. Temperatures outside 50 to 650 °C count as those ends, and without graphite 9 of the 15 precursors didn't decompose below 650 °C. Most of the processes that grew the metal burn the ligands of Ru, Rh or Ir, and none confirms the model's growth from a chloride, or of a silicide or an aluminide. The model also missed our pass mark on published processes for Co, Cu, Ni, Pt, W and four nitrides, with no silicide or aluminide among them. They were listed beforehand, but the model was then changed after runs on closely related cycles, and a few weren't calculated. In rev-vdW-DF2 it grew the metal in 13 of 15 that did (7 if every adsorbate crowds every other, and 4 in RPBE), though two of those were only a Cu precursor's own decomposition. The count stayed at 13 until more of nitrogen's steps were added, which made it 14, but that came after these results had been seen, so the gain is no test. It grew the metal in just 2 of 12 more that had been set aside as poorer tests. It grew a conducting nitride in 2 of 10 that did, and only from 450 °C. Of 28 that gave an oxide, another nitride or nothing, it wrongly grew the conductor in 11 (4 with that crowding), and nothing in 14. With O₂ or O₃ as the only co-reactant, all 12 processes of Co, Cu, Ni and W really gave oxides, but it gave the metal in 7. It was off by a mean 122 K (23% of the absolute temperature; +89 K with its sign) in 11 lowest reported temperatures of growth, most of all on the nitrides, against 79 K for guessing their median. In 11 temperatures of decomposition, many only bounds and none on Cu or Ni, it was off by 264 K (51%; +264 K), or 135 K (26%; +84 K) with graphite, against 66 K. Those figures count as 650 °C the 2 that didn't grow below that, and the 7 that didn't decompose (1 with graphite)."], "members": [{"member": "Mo((CH3)3CN)2(N(CH3)2)2", "note": "The precursor's carbon has no sink in the model's main runs, so any that stays shuts the face, and limits the growth by assumption. A lack of deposition by the precursor alone, or a window's upper end, is therefore no sign that it's stable. In the other limit, if its carbon can also become graphite with no barrier, which may be too easy, the precursor alone first goes on depositing at 550 °C in rev-vdW-DF2. Only bare C atoms and chains become graphite, so any other fragments can jam the face, and delay that by over 100 K. Near or below the simulated amounts of O*, DFT's layers rebuild the face or react, so their saturation is unsure, and a real face may go on reacting.", "rev-vdW-DF2": 0.0, "r²SCAN+rVV10": 0.0, "optB88-vdW": 0.0, "RPBE": 0.0}, {"member": "Mo((CH3)3CN)2Cl2", "note": "The precursor's carbon has no sink in the model's main runs, so any that stays shuts the face, and limits the growth by assumption. A lack of deposition by the precursor alone, or a window's upper end, is therefore no sign that it's stable. In the other limit, if its carbon can also become graphite with no barrier, which may be too easy, the precursor alone first goes on depositing at 625 °C in rev-vdW-DF2. Only bare C atoms and chains become graphite, so any other fragments can jam the face, and delay that by over 100 K. Near or below the simulated amounts of O*, DFT's layers rebuild the face or react, so their saturation is unsure, and a real face may go on reacting.", "rev-vdW-DF2": 0.0, "r²SCAN+rVV10": 0.0, "optB88-vdW": 0.0, "RPBE": 0.0}, {"member": "Mo(C6H6)(CO)3", "note": "At 350 °C in rev-vdW-DF2 the deposit rises in step with the precursor's dose, though the precursor alone deposits almost nothing. That run has only the shared steps, and may crowd the precursor's own O, N or Si differently, so either result may be false. The precursor's carbon has no sink in the model's main runs, so any that stays shuts the face, and limits the growth by assumption. A lack of deposition by the precursor alone, or a window's upper end, is therefore no sign that it's stable. In the other limit, if its carbon can also become graphite with no barrier, which may be too easy, the precursor alone first goes on depositing at 225 °C in rev-vdW-DF2. Only bare C atoms and chains become graphite, so any other fragments can jam the face, and delay that by over 100 K. Growth counts as self-limited at 650 °C in RPBE, though it's unlimited at a lower temperature. Only thresholds tell the two apart, so it may still rise in step with the dose. Near or below the simulated amounts of O*, DFT's layers rebuild the face or react, so their saturation is unsure, and a real face may go on reacting.", "rev-vdW-DF2": 0.0, "r²SCAN+rVV10": 0.0, "optB88-vdW": 0.0, "RPBE": 0.0}, {"member": "Mo(C6H6)2", "note": "The precursor's carbon has no sink in the model's main runs, so any that stays shuts the face, and limits the growth by assumption. A lack of deposition by the precursor alone, or a window's upper end, is therefore no sign that it's stable. In the other limit, if its carbon can also become graphite with no barrier, which may be too easy, the precursor alone first goes on depositing at 150 °C in rev-vdW-DF2. Only bare C atoms and chains become graphite, so any other fragments can jam the face, and delay that by over 100 K. Growth counts as self-limited at 525 to 650 °C in rev-vdW-DF2; 575 to 650 °C in r²SCAN+rVV10, though it's unlimited at a lower temperature. Only thresholds tell the two apart, so it may still rise in step with the dose. Growth counts as self-limited at 325 to 400 °C in RPBE, but may not be saturated, since at up to 100 K less the deposit rises steeply with a longer dose. Near or below the simulated amounts of O*, DFT's layers rebuild the face or react, so their saturation is unsure, and a real face may go on reacting.", "rev-vdW-DF2": 0.0, "r²SCAN+rVV10": 0.0, "optB88-vdW": 0.0, "RPBE": 0.0}, {"member": "Mo(CH2CHCH2)4", "note": "With shared crowding, 0 K. The precursor's own deposition leaves 0 K of rev-vdW-DF2's window if its carbon can also become graphite with no barrier. At 400 °C rev-vdW-DF2 favours solid C after Mo(CH2CHCH2)4, by 0.46 eV an atom; and MoO2 after H2O2, by 1.44 eV an atom. The model keeps such atoms on top, for another dose to remove, so a real film may be less pure, or that solid. As the precursor lands, a ligand already lets go of much of its hold on the metal, so its binding includes that, and its first barriers aren't those of the whole molecule. Whether a search finds such a form is partly chance, and can make similar precursors' binding differ by over 2 eV. The precursor's carbon has no sink in the model's main runs, so any that stays shuts the face, and limits the growth by assumption. A lack of deposition by the precursor alone, or a window's upper end, is therefore no sign that it's stable. In the other limit, if its carbon can also become graphite with no barrier, which may be too easy, the precursor alone first goes on depositing at 225 °C in rev-vdW-DF2. Only bare C atoms and chains become graphite, so any other fragments can jam the face, and delay that by over 100 K. Near or below the simulated amounts of O*, DFT's layers rebuild the face or react, so their saturation is unsure, and a real face may go on reacting.", "rev-vdW-DF2": 25.0, "r²SCAN+rVV10": 0.0, "optB88-vdW": 25.0, "RPBE": 75.0}, {"member": "Mo(CH2CHCH2)Cp(CO)2", "note": "With shared crowding, 0 K. At 400 °C rev-vdW-DF2 favours solid C after Mo(CH2CHCH2)Cp(CO)2, by 0.78 eV an atom; and MoO2 after H2O2, by 1.44 eV an atom. The model keeps such atoms on top, for another dose to remove, so a real film may be less pure, or that solid. As the precursor lands, a ligand already lets go of much of its hold on the metal, so its binding includes that, and its first barriers aren't those of the whole molecule. Whether a search finds such a form is partly chance, and can make similar precursors' binding differ by over 2 eV. The precursor's carbon has no sink in the model's main runs, so any that stays shuts the face, and limits the growth by assumption. A lack of deposition by the precursor alone, or a window's upper end, is therefore no sign that it's stable. In the other limit, if its carbon can also become graphite with no barrier, which may be too easy, the precursor alone first goes on depositing at 525 °C in rev-vdW-DF2. Only bare C atoms and chains become graphite, so any other fragments can jam the face, and delay that by over 100 K. Near or below the simulated amounts of O*, DFT's layers rebuild the face or react, so their saturation is unsure, and a real face may go on reacting.", "rev-vdW-DF2": 50.0, "r²SCAN+rVV10": 0.0, "optB88-vdW": 25.0, "RPBE": 100.0}, {"member": "Mo(CH2CHCHCH2)3", "note": "As the precursor lands, a ligand already lets go of much of its hold on the metal, so its binding includes that, and its first barriers aren't those of the whole molecule. Whether a search finds such a form is partly chance, and can make similar precursors' binding differ by over 2 eV. The precursor's carbon has no sink in the model's main runs, so any that stays shuts the face, and limits the growth by assumption. A lack of deposition by the precursor alone, or a window's upper end, is therefore no sign that it's stable. In the other limit, if its carbon can also become graphite with no barrier, which may be too easy, the precursor alone first goes on depositing at 125 °C in rev-vdW-DF2. Only bare C atoms and chains become graphite, so any other fragments can jam the face, and delay that by over 100 K. Near or below the simulated amounts of O*, DFT's layers rebuild the face or react, so their saturation is unsure, and a real face may go on reacting.", "rev-vdW-DF2": 0.0, "r²SCAN+rVV10": 0.0, "optB88-vdW": 0.0, "RPBE": 75.0}, {"member": "Mo(CO)6", "note": "The precursor's carbon has no sink in the model's main runs, so any that stays shuts the face, and limits the growth by assumption. A lack of deposition by the precursor alone, or a window's upper end, is therefore no sign that it's stable. In the other limit, if its carbon can also become graphite with no barrier, which may be too easy, the precursor alone first goes on depositing at 125 °C in rev-vdW-DF2. Only bare C atoms and chains become graphite, so any other fragments can jam the face, and delay that by over 100 K. Near or below the simulated amounts of O*, DFT's layers rebuild the face or react, so their saturation is unsure, and a real face may go on reacting.", "rev-vdW-DF2": 0.0, "r²SCAN+rVV10": 0.0, "optB88-vdW": 0.0, "RPBE": 0.0}, {"member": "Mo(N(CH3)2)4", "note": "The precursor's carbon has no sink in the model's main runs, so any that stays shuts the face, and limits the growth by assumption. A lack of deposition by the precursor alone, or a window's upper end, is therefore no sign that it's stable. In the other limit, if its carbon can also become graphite with no barrier, which may be too easy, the precursor alone first goes on depositing at 525 °C in rev-vdW-DF2. Only bare C atoms and chains become graphite, so any other fragments can jam the face, and delay that by over 100 K. Near or below the simulated amounts of O*, DFT's layers rebuild the face or react, so their saturation is unsure, and a real face may go on reacting.", "rev-vdW-DF2": 0.0, "r²SCAN+rVV10": 0.0, "optB88-vdW": 0.0, "RPBE": 0.0}, {"member": "Mo(PF3)6", "note": "Near or below the simulated amounts of O*, DFT's layers rebuild the face or react, so their saturation is unsure, and a real face may go on reacting.", "rev-vdW-DF2": 0.0, "r²SCAN+rVV10": 0.0, "optB88-vdW": 0.0, "RPBE": 0.0}, {"member": "Mo(PhEt)2", "note": "With shared crowding, 0 K. The precursor's own deposition leaves 0 K of rev-vdW-DF2's window if its carbon can also become graphite with no barrier. At 400 °C rev-vdW-DF2 favours solid MoC after Mo(PhEt)2, by 0.37 eV an atom; and MoO2 after H2O2, by 1.44 eV an atom. The model keeps such atoms on top, for another dose to remove, so a real film may be less pure, or that solid. The precursor's carbon has no sink in the model's main runs, so any that stays shuts the face, and limits the growth by assumption. A lack of deposition by the precursor alone, or a window's upper end, is therefore no sign that it's stable. In the other limit, if its carbon can also become graphite with no barrier, which may be too easy, the precursor alone first goes on depositing at 200 °C in rev-vdW-DF2. Only bare C atoms and chains become graphite, so any other fragments can jam the face, and delay that by over 100 K. Near or below the simulated amounts of O*, DFT's layers rebuild the face or react, so their saturation is unsure, and a real face may go on reacting.", "rev-vdW-DF2": 50.0, "r²SCAN+rVV10": 0.0, "optB88-vdW": 25.0, "RPBE": 0.0}, {"member": "Mo(PhMe)2", "note": "With shared crowding, 0 K. The precursor's own deposition leaves 0 K of rev-vdW-DF2's window if its carbon can also become graphite with no barrier. At 400 °C rev-vdW-DF2 favours solid C after Mo(PhMe)2, by 0.43 eV an atom; and MoO2 after H2O2, by 1.44 eV an atom. The model keeps such atoms on top, for another dose to remove, so a real film may be less pure, or that solid. Its outcome depends on steps whose tops weren't found. The precursor's carbon has no sink in the model's main runs, so any that stays shuts the face, and limits the growth by assumption. A lack of deposition by the precursor alone, or a window's upper end, is therefore no sign that it's stable. In the other limit, if its carbon can also become graphite with no barrier, which may be too easy, the precursor alone first goes on depositing at 100 °C in rev-vdW-DF2. Only bare C atoms and chains become graphite, so any other fragments can jam the face, and delay that by over 100 K. Near or below the simulated amounts of O*, DFT's layers rebuild the face or react, so their saturation is unsure, and a real face may go on reacting.", "rev-vdW-DF2": 50.0, "r²SCAN+rVV10": 0.0, "optB88-vdW": 50.0, "RPBE": 0.0}, {"member": "Mo(acac)3", "note": "As the precursor lands, a ligand already lets go of much of its hold on the metal, so its binding includes that, and its first barriers aren't those of the whole molecule. Whether a search finds such a form is partly chance, and can make similar precursors' binding differ by over 2 eV. The precursor's carbon has no sink in the model's main runs, so any that stays shuts the face, and limits the growth by assumption. A lack of deposition by the precursor alone, or a window's upper end, is therefore no sign that it's stable. In the other limit, if its carbon can also become graphite with no barrier, which may be too easy, the precursor alone first goes on depositing at 625 °C in rev-vdW-DF2. Only bare C atoms and chains become graphite, so any other fragments can jam the face, and delay that by over 100 K. Near or below the simulated amounts of O*, DFT's layers rebuild the face or react, so their saturation is unsure, and a real face may go on reacting.", "rev-vdW-DF2": 0.0, "r²SCAN+rVV10": 0.0, "optB88-vdW": 0.0, "RPBE": 50.0}, {"member": "MoCp(CO)2(NO)", "note": "The precursor's carbon has no sink in the model's main runs, so any that stays shuts the face, and limits the growth by assumption. A lack of deposition by the precursor alone, or a window's upper end, is therefore no sign that it's stable. In the other limit, if its carbon can also become graphite with no barrier, which may be too easy, the precursor alone first goes on depositing at 575 °C in rev-vdW-DF2. Only bare C atoms and chains become graphite, so any other fragments can jam the face, and delay that by over 100 K. At 375 °C in rev-vdW-DF2; 375 to 400 °C in r²SCAN+rVV10; 350 to 375 °C in optB88-vdW; 325 to 375 °C in RPBE the cycles don't settle, but swing, and their mean is given. Such swings need the model's uniform layer, and may not be real. Near or below the simulated amounts of O*, DFT's layers rebuild the face or react, so their saturation is unsure, and a real face may go on reacting.", "rev-vdW-DF2": 0.0, "r²SCAN+rVV10": 0.0, "optB88-vdW": 0.0, "RPBE": 0.0}, {"member": "MoCp2Cl2", "note": "As the precursor lands, a ligand already lets go of much of its hold on the metal, so its binding includes that, and its first barriers aren't those of the whole molecule. Whether a search finds such a form is partly chance, and can make similar precursors' binding differ by over 2 eV. The precursor's carbon has no sink in the model's main runs, so any that stays shuts the face, and limits the growth by assumption. A lack of deposition by the precursor alone, or a window's upper end, is therefore no sign that it's stable. In the other limit, if its carbon can also become graphite with no barrier, which may be too easy, the precursor alone first goes on depositing at 400 °C in rev-vdW-DF2. Only bare C atoms and chains become graphite, so any other fragments can jam the face, and delay that by over 100 K. Near or below the simulated amounts of O*, DFT's layers rebuild the face or react, so their saturation is unsure, and a real face may go on reacting.", "rev-vdW-DF2": 0.0, "r²SCAN+rVV10": 0.0, "optB88-vdW": 0.0, "RPBE": 0.0}, {"member": "MoH2(EtCp)2", "note": "As the precursor lands, a ligand already lets go of much of its hold on the metal, so its binding includes that, and its first barriers aren't those of the whole molecule. Whether a search finds such a form is partly chance, and can make similar precursors' binding differ by over 2 eV. The precursor's carbon has no sink in the model's main runs, so any that stays shuts the face, and limits the growth by assumption. A lack of deposition by the precursor alone, or a window's upper end, is therefore no sign that it's stable. In the other limit, if its carbon can also become graphite with no barrier, which may be too easy, the precursor alone first goes on depositing at 200 °C in rev-vdW-DF2. Only bare C atoms and chains become graphite, so any other fragments can jam the face, and delay that by over 100 K. Near or below the simulated amounts of O*, DFT's layers rebuild the face or react, so their saturation is unsure, and a real face may go on reacting.", "rev-vdW-DF2": 0.0, "r²SCAN+rVV10": 0.0, "optB88-vdW": 0.0, "RPBE": 0.0}, {"member": "MoH2Cp2", "note": "With shared crowding, 0 K. The precursor's own deposition leaves 0 K of rev-vdW-DF2's window if its carbon can also become graphite with no barrier. At 400 °C rev-vdW-DF2 favours solid C after MoH2Cp2, by 1.32 eV an atom; and MoO2 after H2O2, by 1.44 eV an atom. The model keeps such atoms on top, for another dose to remove, so a real film may be less pure, or that solid. As the precursor lands, a ligand already lets go of much of its hold on the metal, so its binding includes that, and its first barriers aren't those of the whole molecule. Whether a search finds such a form is partly chance, and can make similar precursors' binding differ by over 2 eV. The precursor's carbon has no sink in the model's main runs, so any that stays shuts the face, and limits the growth by assumption. A lack of deposition by the precursor alone, or a window's upper end, is therefore no sign that it's stable. In the other limit, if its carbon can also become graphite with no barrier, which may be too easy, the precursor alone first goes on depositing at 75 °C in rev-vdW-DF2. Only bare C atoms and chains become graphite, so any other fragments can jam the face, and delay that by over 100 K. Near or below the simulated amounts of O*, DFT's layers rebuild the face or react, so their saturation is unsure, and a real face may go on reacting.", "rev-vdW-DF2": 50.0, "r²SCAN+rVV10": 0.0, "optB88-vdW": 25.0, "RPBE": 125.0}, {"member": "MoHCp(CO)3", "note": "With shared crowding, 0 K. The precursor's own deposition leaves 0 K of rev-vdW-DF2's window if its carbon can also become graphite with no barrier. At 400 °C rev-vdW-DF2 favours solid C after MoHCp(CO)3, by 1.32 eV an atom; and MoO2 after H2O2, by 1.44 eV an atom. The model keeps such atoms on top, for another dose to remove, so a real film may be less pure, or that solid. The precursor's carbon has no sink in the model's main runs, so any that stays shuts the face, and limits the growth by assumption. A lack of deposition by the precursor alone, or a window's upper end, is therefore no sign that it's stable. In the other limit, if its carbon can also become graphite with no barrier, which may be too easy, the precursor alone first goes on depositing at 250 °C in rev-vdW-DF2. Only bare C atoms and chains become graphite, so any other fragments can jam the face, and delay that by over 100 K. Growth counts as self-limited at 250 to 650 °C in RPBE, though it's unlimited at a lower temperature. Only thresholds tell the two apart, so it may still rise in step with the dose. Near or below the simulated amounts of O*, DFT's layers rebuild the face or react, so their saturation is unsure, and a real face may go on reacting.", "rev-vdW-DF2": 50.0, "r²SCAN+rVV10": 0.0, "optB88-vdW": 25.0, "RPBE": 100.0}, {"member": "MoO2(acac)2", "note": "The precursor's carbon has no sink in the model's main runs, so any that stays shuts the face, and limits the growth by assumption. A lack of deposition by the precursor alone, or a window's upper end, is therefore no sign that it's stable. In the other limit, if its carbon can also become graphite with no barrier, which may be too easy, the precursor alone first goes on depositing at 625 °C in rev-vdW-DF2. Only bare C atoms and chains become graphite, so any other fragments can jam the face, and delay that by over 100 K. Near or below the simulated amounts of O*, DFT's layers rebuild the face or react, so their saturation is unsure, and a real face may go on reacting.", "rev-vdW-DF2": 0.0, "r²SCAN+rVV10": 0.0, "optB88-vdW": 0.0, "RPBE": 0.0}], "agreement": {"margin": 25.0, "all methods but RPBE": {"on_each_member's_sign": {"agree": 0, "disagree": 0, "too_close_to_tell": 19}, "on_each_pair's_order": {"agree": 0, "disagree": 0, "too_close_to_tell": 171}}, "all methods": {"on_each_member's_sign": {"agree": 0, "disagree": 0, "too_close_to_tell": 19}, "on_each_pair's_order": {"agree": 0, "disagree": 4, "too_close_to_tell": 167}}, "r²SCAN+rVV10 against rev-vdW-DF2": {"on_each_member's_sign": {"agree": 0, "disagree": 0, "too_close_to_tell": 19}, "on_each_pair's_order": {"agree": 0, "disagree": 0, "too_close_to_tell": 171}, "mean_difference": -14.5, "mean_absolute_difference_as_percent_of_the_mean_size": null, "mean_absolute_difference_in_changes_between_members_as_percent_of_their_mean_size": null}, "optB88-vdW against rev-vdW-DF2": {"on_each_member's_sign": {"agree": 1, "disagree": 0, "too_close_to_tell": 18}, "on_each_pair's_order": {"agree": 13, "disagree": 0, "too_close_to_tell": 158}, "mean_difference": -5.26, "mean_absolute_difference_as_percent_of_the_mean_size": null, "mean_absolute_difference_in_changes_between_members_as_percent_of_their_mean_size": null}, "RPBE against rev-vdW-DF2": {"on_each_member's_sign": {"agree": 3, "disagree": 0, "too_close_to_tell": 16}, "on_each_pair's_order": {"agree": 37, "disagree": 4, "too_close_to_tell": 130}, "mean_difference": 13.2, "mean_absolute_difference_as_percent_of_the_mean_size": null, "mean_absolute_difference_in_changes_between_members_as_percent_of_their_mean_size": null}}}]}